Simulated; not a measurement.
{"series": "Thermal ALD on Ru(0001) with CH3OH", "what_changes": "the metal's precursor", "about": "These values are gathered from the members' own records, and the series may have further members that aren't given here. A pair of members is compared in the methods that have both. The methods disagree on it if two put it in opposite orders, each by more than any stated margin, and it's otherwise too close to tell if one is within that margin. Signs are counted likewise. A percentage is null where the mean size is within the margin. Agreement between methods doesn't show that they're right.", "quantities": [{"quantity": "the lowest temperature at which the film grows, limited or not, in K", "methods_and_checks": ["Our own mean-field simulations of thermal ALD on one face of the film, every 25 °C from 50 to 650 °C, with rate constants from plane-wave DFT: rev-vdW-DF2's structures and vibrations, and each functional's single points. Doses are 10 Pa of the precursor for 2 s and 100 Pa of each co-reactant for 10 s. optB88-vdW is close kin to rev-vdW-DF2, and RPBE has no dispersion, which can give a molecule a false barrier to landing. The model has only the film's own surface and buries free carbon only where a quantity says so, so it can miss the decomposition that ends a real window. It assumes that by-products never return, so that an uphill cycle can run, that a dose of Si or B limits itself, and that just one layer of a compound film can react in a cycle, and mixes freely. It also assumes that H and a co-reactant's own species don't crowd the precursor's, though in DFT's layers they do. Many windows rest on that, so a note gives rev-vdW-DF2's value with shared crowding where it differs. Each cycle has its own list of steps, whose choice can change a carbon-bearing precursor's growth hundreds of times, and decide whether there is any. A full layer can jam, since a step's products need their whole size in it, which can give a false lack of growth. Growth can be very sensitive to those sizes: making one residue 7% smaller cut one cycle's a hundredfold, and giving fragments that differ only in H their own sizes, in place of one, moved some onsets by over 200 K, in several functionals alike. Growth counts as the film's where it's near its composition, the precursor doesn't go on depositing with its residues, and no one foreign solid stays favoured, with over one atom a nm² of its foreign elements on the face, through all the doses (in unlimited growth, the precursor's) of the last cycle, or of most of the last ones where they swing. One usually is after some dose, so a real film may be impure. Growth doesn't count as self-limited where a longer dose of the precursor, or of a co-reactant with Al or Zn, was found to raise the deposit steeply, to several layers. All four functionals put every checked deposition from a halide, a carbonyl or RuO4 too far uphill, by about half of its enthalpy's mean size, so a lack of growth, or etching, may be false even where they agree. This model missed our pass mark against published processes (70% of each outcome right, and temperatures within 50 K, better than guessing their median and 75% in order). So did an earlier version, whose cases guided its changes. It ran at its own doses, on flat faces, and is fitted to no case, but wasn't built blind to any. Growth counted, self-limited or not, at any temperature that the paper tried, unless one foreign solid stayed favoured. The figures are rev-vdW-DF2's. Its new cases are too few for a pass. Of 6 processes that grew the metal, it grew it in 3, but all of those are just old cases with one more dose. In 6 that grew an oxide or a nitride, it grew no metal, but nothing else either. For 7 precursors, its temperatures of decomposition were a mean 219 K from the published ones (42% of the absolute temperature; +162 K with its sign), or 120 K (23%; +40 K) if their carbon can become graphite, against 85 K for guessing their median. Many of the published ones are only upper bounds, and one is disputed. On the old cases, which are no test of the changes, it grew the metal in 19 of the 24 that did (RPBE in 4, and rev-vdW-DF2 in 2 if every adsorbate crowds every other), and wrongly in 3 of the 11 that didn't. It was off by 78 K (16%; +58 K) in 18 lowest reported temperatures of growth, against 47 K for guessing, and by 267 K (50%; +255 K) in 8 of decomposition, or 126 K (24%; +37 K) with graphite, against 86 K. Temperatures outside 50 to 650 °C count as those ends, and without graphite 9 of the 15 precursors didn't decompose below 650 °C. Most of the processes that grew the metal burn the ligands of Ru, Rh or Ir, and none confirms the model's growth from a chloride, or of a silicide or an aluminide. The model also missed our pass mark on published processes for Co, Cu, Ni, Pt, W and four nitrides, with no silicide or aluminide among them. They were listed beforehand, but the model was then changed after runs on closely related cycles, and a few weren't calculated. In rev-vdW-DF2 it grew the metal in 13 of 15 that did (7 if every adsorbate crowds every other, and 4 in RPBE), though two of those were only a Cu precursor's own decomposition. The count stayed at 13 until more of nitrogen's steps were added, which made it 14, but that came after these results had been seen, so the gain is no test. It grew the metal in just 2 of 12 more that had been set aside as poorer tests. It grew a conducting nitride in 2 of 10 that did, and only from 450 °C. Of 28 that gave an oxide, another nitride or nothing, it wrongly grew the conductor in 11 (4 with that crowding), and nothing in 14. With O₂ or O₃ as the only co-reactant, all 12 processes of Co, Cu, Ni and W really gave oxides, but it gave the metal in 7. It was off by a mean 122 K (23% of the absolute temperature; +89 K with its sign) in 11 lowest reported temperatures of growth, most of all on the nitrides, against 79 K for guessing their median. In 11 temperatures of decomposition, many only bounds and none on Cu or Ni, it was off by 264 K (51%; +264 K), or 135 K (26%; +84 K) with graphite, against 66 K. Those figures count as 650 °C the 2 that didn't grow below that, and the 7 that didn't decompose (1 with graphite)."], "members": [{"member": "Ru(C2H5)Cp(CO)2", "note": "None up to 923 K in rev-vdW-DF2, r²SCAN+rVV10, optB88-vdW and RPBE. The precursor's carbon has no sink in the model's main runs, so any that stays shuts the face, and limits the growth by assumption. A lack of deposition by the precursor alone, or a window's upper end, is therefore no sign that it's stable. In the other limit, if its carbon can also become graphite with no barrier, which may be too easy, the precursor alone first goes on depositing at 375 °C in rev-vdW-DF2. Only bare C atoms and chains become graphite, so any other fragments can jam the face, and delay that by over 100 K."}, {"member": "Ru(C6H6)(chd)", "note": "None up to 923 K in rev-vdW-DF2, r²SCAN+rVV10, optB88-vdW and RPBE. How much of it would form wasn't calculated. The precursor's carbon has no sink in the model's main runs, so any that stays shuts the face, and limits the growth by assumption. A lack of deposition by the precursor alone, or a window's upper end, is therefore no sign that it's stable. In the other limit, if its carbon can also become graphite with no barrier, which may be too easy, the precursor alone first goes on depositing at 50 °C in rev-vdW-DF2. Only bare C atoms and chains become graphite, so any other fragments can jam the face, and delay that by over 100 K. Growth counts as self-limited at 175 °C in r²SCAN+rVV10, though it's unlimited at a lower temperature. Only thresholds tell the two apart, so it may still rise in step with the dose. "}, {"member": "Ru(C6H6)(tmm)", "note": "None up to 923 K in rev-vdW-DF2, r²SCAN+rVV10, optB88-vdW and RPBE. The precursor's carbon has no sink in the model's main runs, so any that stays shuts the face, and limits the growth by assumption. A lack of deposition by the precursor alone, or a window's upper end, is therefore no sign that it's stable. In the other limit, if its carbon can also become graphite with no barrier, which may be too easy, the precursor alone first goes on depositing at 275 °C in rev-vdW-DF2. Only bare C atoms and chains become graphite, so any other fragments can jam the face, and delay that by over 100 K."}, {"member": "Ru(CH2CHCH2)2(cod)", "note": "None up to 923 K in rev-vdW-DF2, r²SCAN+rVV10, optB88-vdW and RPBE. The precursor's carbon has no sink in the model's main runs, so any that stays shuts the face, and limits the growth by assumption. A lack of deposition by the precursor alone, or a window's upper end, is therefore no sign that it's stable. In the other limit, if its carbon can also become graphite with no barrier, which may be too easy, the precursor alone first goes on depositing at 350 °C in rev-vdW-DF2. Only bare C atoms and chains become graphite, so any other fragments can jam the face, and delay that by over 100 K."}, {"member": "Ru(CH2CHCHCH2)(CO)3", "note": "None up to 923 K in rev-vdW-DF2, r²SCAN+rVV10, optB88-vdW and RPBE. As the precursor lands, a ligand already lets go of much of its hold on the metal, so its binding includes that, and its first barriers aren't those of the whole molecule. Whether a search finds such a form is partly chance, and can make similar precursors' binding differ by over 2 eV. The precursor's carbon has no sink in the model's main runs, so any that stays shuts the face, and limits the growth by assumption. A lack of deposition by the precursor alone, or a window's upper end, is therefore no sign that it's stable. In the other limit, if its carbon can also become graphite with no barrier, which may be too easy, the precursor alone first goes on depositing at 250 °C in rev-vdW-DF2. Only bare C atoms and chains become graphite, so any other fragments can jam the face, and delay that by over 100 K."}, {"member": "Ru(CH2CHCHCH2)(PhEt)", "note": "None up to 923 K in rev-vdW-DF2, r²SCAN+rVV10, optB88-vdW and RPBE. The cycles already deposit from 923 K in optB88-vdW (solid C), and only the favouring of that solid keeps this from counting. How much of it would form wasn't calculated. As the precursor lands, a ligand already lets go of much of its hold on the metal, so its binding includes that, and its first barriers aren't those of the whole molecule. Whether a search finds such a form is partly chance, and can make similar precursors' binding differ by over 2 eV. The precursor's carbon has no sink in the model's main runs, so any that stays shuts the face, and limits the growth by assumption. A lack of deposition by the precursor alone, or a window's upper end, is therefore no sign that it's stable. In the other limit, if its carbon can also become graphite with no barrier, which may be too easy, the precursor alone first goes on depositing at 200 °C in rev-vdW-DF2. Only bare C atoms and chains become graphite, so any other fragments can jam the face, and delay that by over 100 K."}, {"member": "Ru(CH3)Cp(CO)2", "note": "None up to 923 K in rev-vdW-DF2, r²SCAN+rVV10, optB88-vdW and RPBE. The precursor's carbon has no sink in the model's main runs, so any that stays shuts the face, and limits the growth by assumption. A lack of deposition by the precursor alone, or a window's upper end, is therefore no sign that it's stable. In the other limit, if its carbon can also become graphite with no barrier, which may be too easy, the precursor alone first goes on depositing at 400 °C in rev-vdW-DF2. Only bare C atoms and chains become graphite, so any other fragments can jam the face, and delay that by over 100 K."}, {"member": "Ru(CO)5", "note": "None up to 923 K in r²SCAN+rVV10. Perhaps lower in optB88-vdW and RPBE. How much of it would form wasn't calculated. At 75 °C rev-vdW-DF2 favours solid C after CH3OH, by 0.17 eV an atom. The model keeps such atoms on top, for another dose to remove, so a real film may be less pure, or that solid. The precursor's carbon has no sink in the model's main runs, so any that stays shuts the face, and limits the growth by assumption. A lack of deposition by the precursor alone, or a window's upper end, is therefore no sign that it's stable. In the other limit, if its carbon can also become graphite with no barrier, which may be too easy, the precursor alone first goes on depositing at 75 °C in rev-vdW-DF2. Only bare C atoms and chains become graphite, so any other fragments can jam the face, and delay that by over 100 K.", "rev-vdW-DF2": 348.0}, {"member": "Ru(EtCp)(dmpd)", "note": "None up to 923 K in rev-vdW-DF2, r²SCAN+rVV10, optB88-vdW and RPBE. The precursor's carbon has no sink in the model's main runs, so any that stays shuts the face, and limits the growth by assumption. A lack of deposition by the precursor alone, or a window's upper end, is therefore no sign that it's stable. In the other limit, if its carbon can also become graphite with no barrier, which may be too easy, the precursor alone first goes on depositing at 250 °C in rev-vdW-DF2. Only bare C atoms and chains become graphite, so any other fragments can jam the face, and delay that by over 100 K."}, {"member": "Ru(EtCp)2", "note": "None up to 923 K in rev-vdW-DF2, r²SCAN+rVV10, optB88-vdW and RPBE. The precursor's carbon has no sink in the model's main runs, so any that stays shuts the face, and limits the growth by assumption. A lack of deposition by the precursor alone, or a window's upper end, is therefore no sign that it's stable. In the other limit, if its carbon can also become graphite with no barrier, which may be too easy, the precursor alone first goes on depositing at 250 °C in rev-vdW-DF2. Only bare C atoms and chains become graphite, so any other fragments can jam the face, and delay that by over 100 K."}, {"member": "Ru(Me-amd)2(CO)2", "note": "None up to 923 K in rev-vdW-DF2, r²SCAN+rVV10, optB88-vdW and RPBE. The cycles already deposit from 873 K in optB88-vdW (solid C), and only the favouring of that solid keeps this from counting. How much of it would form wasn't calculated. As the precursor lands, a ligand already lets go of much of its hold on the metal, so its binding includes that, and its first barriers aren't those of the whole molecule. Whether a search finds such a form is partly chance, and can make similar precursors' binding differ by over 2 eV. The precursor's carbon has no sink in the model's main runs, so any that stays shuts the face, and limits the growth by assumption. A lack of deposition by the precursor alone, or a window's upper end, is therefore no sign that it's stable. In the other limit, if its carbon can also become graphite with no barrier, which may be too easy, the precursor alone first goes on depositing at 175 °C in rev-vdW-DF2. Only bare C atoms and chains become graphite, so any other fragments can jam the face, and delay that by over 100 K."}, {"member": "Ru(MeCp)2", "note": "None up to 923 K in rev-vdW-DF2, r²SCAN+rVV10, optB88-vdW and RPBE. The precursor's carbon has no sink in the model's main runs, so any that stays shuts the face, and limits the growth by assumption. A lack of deposition by the precursor alone, or a window's upper end, is therefore no sign that it's stable. In the other limit, if its carbon can also become graphite with no barrier, which may be too easy, the precursor alone first goes on depositing at 375 °C in rev-vdW-DF2. Only bare C atoms and chains become graphite, so any other fragments can jam the face, and delay that by over 100 K."}, {"member": "Ru(PF3)5", "note": "None up to 923 K in rev-vdW-DF2, r²SCAN+rVV10, optB88-vdW and RPBE."}, {"member": "Ru(PhEt)(chd)", "note": "None up to 923 K in rev-vdW-DF2, r²SCAN+rVV10, optB88-vdW and RPBE. The cycles already deposit from 898 K in rev-vdW-DF2 (solid C) and 773 K in optB88-vdW (solid C), and only the favouring of that solid keeps this from counting. How much of it would form wasn't calculated. The precursor's carbon has no sink in the model's main runs, so any that stays shuts the face, and limits the growth by assumption. A lack of deposition by the precursor alone, or a window's upper end, is therefore no sign that it's stable. In the other limit, if its carbon can also become graphite with no barrier, which may be too easy, the precursor alone first goes on depositing at 225 °C in rev-vdW-DF2. Only bare C atoms and chains become graphite, so any other fragments can jam the face, and delay that by over 100 K."}, {"member": "Ru(acac)2(CO)2", "note": "None up to 923 K in rev-vdW-DF2, r²SCAN+rVV10, optB88-vdW and RPBE. The precursor's carbon has no sink in the model's main runs, so any that stays shuts the face, and limits the growth by assumption. A lack of deposition by the precursor alone, or a window's upper end, is therefore no sign that it's stable. In the other limit, if its carbon can also become graphite with no barrier, which may be too easy, the precursor alone first goes on depositing at 175 °C in rev-vdW-DF2. Only bare C atoms and chains become graphite, so any other fragments can jam the face, and delay that by over 100 K."}, {"member": "Ru(acac)3", "note": "None up to 923 K in rev-vdW-DF2, r²SCAN+rVV10, optB88-vdW and RPBE. The precursor's carbon has no sink in the model's main runs, so any that stays shuts the face, and limits the growth by assumption. A lack of deposition by the precursor alone, or a window's upper end, is therefore no sign that it's stable. In the other limit, if its carbon can also become graphite with no barrier, which may be too easy, the precursor alone first goes on depositing at 175 °C in rev-vdW-DF2. Only bare C atoms and chains become graphite, so any other fragments can jam the face, and delay that by over 100 K."}, {"member": "Ru(chd)(CO)3", "note": "None up to 923 K in rev-vdW-DF2, r²SCAN+rVV10 and optB88-vdW. How much of it would form wasn't calculated. The precursor's carbon has no sink in the model's main runs, so any that stays shuts the face, and limits the growth by assumption. A lack of deposition by the precursor alone, or a window's upper end, is therefore no sign that it's stable. In the other limit, if its carbon can also become graphite with no barrier, which may be too easy, the precursor alone first goes on depositing at 100 °C in rev-vdW-DF2. Only bare C atoms and chains become graphite, so any other fragments can jam the face, and delay that by over 100 K. Growth counts as self-limited at 650 °C in RPBE, though it's unlimited at a lower temperature. Only thresholds tell the two apart, so it may still rise in step with the dose. "}, {"member": "Ru(cod)(CO)3", "note": "None up to 923 K in rev-vdW-DF2, r²SCAN+rVV10, optB88-vdW and RPBE. The precursor's carbon has no sink in the model's main runs, so any that stays shuts the face, and limits the growth by assumption. A lack of deposition by the precursor alone, or a window's upper end, is therefore no sign that it's stable. In the other limit, if its carbon can also become graphite with no barrier, which may be too easy, the precursor alone first goes on depositing at 325 °C in rev-vdW-DF2. Only bare C atoms and chains become graphite, so any other fragments can jam the face, and delay that by over 100 K."}, {"member": "Ru(cymene)(chd)", "note": "None up to 923 K in rev-vdW-DF2, r²SCAN+rVV10, optB88-vdW and RPBE. The precursor's carbon has no sink in the model's main runs, so any that stays shuts the face, and limits the growth by assumption. A lack of deposition by the precursor alone, or a window's upper end, is therefore no sign that it's stable. In the other limit, if its carbon can also become graphite with no barrier, which may be too easy, the precursor alone first goes on depositing at 250 °C in rev-vdW-DF2. Only bare C atoms and chains become graphite, so any other fragments can jam the face, and delay that by over 100 K."}, {"member": "Ru(cymene)(tmm)", "note": "None up to 923 K in rev-vdW-DF2, r²SCAN+rVV10, optB88-vdW and RPBE. The precursor's carbon has no sink in the model's main runs, so any that stays shuts the face, and limits the growth by assumption. A lack of deposition by the precursor alone, or a window's upper end, is therefore no sign that it's stable. In the other limit, if its carbon can also become graphite with no barrier, which may be too easy, the precursor alone first goes on depositing at 250 °C in rev-vdW-DF2. Only bare C atoms and chains become graphite, so any other fragments can jam the face, and delay that by over 100 K."}, {"member": "Ru(dmbd)(CO)3", "note": "None up to 923 K in rev-vdW-DF2, r²SCAN+rVV10, optB88-vdW and RPBE. The precursor's carbon has no sink in the model's main runs, so any that stays shuts the face, and limits the growth by assumption. A lack of deposition by the precursor alone, or a window's upper end, is therefore no sign that it's stable. In the other limit, if its carbon can also become graphite with no barrier, which may be too easy, the precursor alone first goes on depositing at 275 °C in rev-vdW-DF2. Only bare C atoms and chains become graphite, so any other fragments can jam the face, and delay that by over 100 K. Growth counts as self-limited at 650 °C in rev-vdW-DF2, though it's unlimited at a lower temperature. Only thresholds tell the two apart, so it may still rise in step with the dose."}, {"member": "Ru(dmpd)2", "note": "None up to 923 K in rev-vdW-DF2, r²SCAN+rVV10, optB88-vdW and RPBE. The cycles already deposit from 923 K in optB88-vdW (solid C), and only the favouring of that solid keeps this from counting. How much of it would form wasn't calculated. The precursor's carbon has no sink in the model's main runs, so any that stays shuts the face, and limits the growth by assumption. A lack of deposition by the precursor alone, or a window's upper end, is therefore no sign that it's stable. In the other limit, if its carbon can also become graphite with no barrier, which may be too easy, the precursor alone first goes on depositing at 200 °C in rev-vdW-DF2. Only bare C atoms and chains become graphite, so any other fragments can jam the face, and delay that by over 100 K."}, {"member": "Ru(hfac)2(CO)2", "note": "None up to 923 K in rev-vdW-DF2, r²SCAN+rVV10, optB88-vdW and RPBE. The precursor's carbon has no sink in the model's main runs, so any that stays shuts the face, and limits the growth by assumption. A lack of deposition by the precursor alone, or a window's upper end, is therefore no sign that it's stable. In the other limit, if its carbon can also become graphite with no barrier, which may be too easy, the precursor alone still stops up to 650 °C in rev-vdW-DF2. Other residues, or fragments that don't reach bare C, can still shut the face, so that is no sign of stability either."}, {"member": "Ru(tmm)(CO)3", "note": "None up to 923 K in rev-vdW-DF2, r²SCAN+rVV10, optB88-vdW and RPBE. The cycles already deposit from 598 K in optB88-vdW (solid C), and only the favouring of that solid keeps this from counting. How much of it would form wasn't calculated. The precursor's carbon has no sink in the model's main runs, so any that stays shuts the face, and limits the growth by assumption. A lack of deposition by the precursor alone, or a window's upper end, is therefore no sign that it's stable. In the other limit, if its carbon can also become graphite with no barrier, which may be too easy, the precursor alone first goes on depositing at 300 °C in rev-vdW-DF2. Only bare C atoms and chains become graphite, so any other fragments can jam the face, and delay that by over 100 K."}, {"member": "Ru3(CO)12", "note": "None up to 923 K in rev-vdW-DF2, r²SCAN+rVV10 and optB88-vdW. Perhaps lower in RPBE. With shared crowding, 348 K. The cycles already deposit from 348 K in rev-vdW-DF2 (solid C), 398 K in r²SCAN+rVV10 (solid C) and 348 K in optB88-vdW (solid C), and only the favouring of that solid keeps this from counting. How much of it would form wasn't calculated. The precursor's carbon has no sink in the model's main runs, so any that stays shuts the face, and limits the growth by assumption. A lack of deposition by the precursor alone, or a window's upper end, is therefore no sign that it's stable. In the other limit, if its carbon can also become graphite with no barrier, which may be too easy, the precursor alone first goes on depositing at 100 °C in rev-vdW-DF2. Only bare C atoms and chains become graphite, so any other fragments can jam the face, and delay that by over 100 K."}, {"member": "RuCl4", "note": "RuCl3 (which is assumed to be as volatile as RuI3) leaves as fast as its vapour pressure in the model allows at 400 to 600 °C in rev-vdW-DF2; 350 to 600 °C in r²SCAN+rVV10; 425 to 625 °C in optB88-vdW. That rate is an upper bound, and the pressure can be several powers of ten off, so any etching, onset or end of growth there is unsure. Each functional takes free RuCl4 at its own lowest spin, with 0 unpaired electrons in rev-vdW-DF2, but 4 in r²SCAN+rVV10. On the face they all began from rev-vdW-DF2's spin, so one that favours another may bind it too weakly, by up to several tenths of an eV.", "rev-vdW-DF2": 498.0, "r²SCAN+rVV10": 548.0, "optB88-vdW": 498.0, "RPBE": 698.0}, {"member": "RuCp2", "note": "None up to 923 K in rev-vdW-DF2, r²SCAN+rVV10, optB88-vdW and RPBE. The precursor's carbon has no sink in the model's main runs, so any that stays shuts the face, and limits the growth by assumption. A lack of deposition by the precursor alone, or a window's upper end, is therefore no sign that it's stable. In the other limit, if its carbon can also become graphite with no barrier, which may be too easy, the precursor alone first goes on depositing at 375 °C in rev-vdW-DF2. Only bare C atoms and chains become graphite, so any other fragments can jam the face, and delay that by over 100 K."}, {"member": "RuF5", "note": "None up to 923 K in RPBE. At 175 °C rev-vdW-DF2 favours solid C after CH3OH, by 0.43 eV an atom. The model keeps such atoms on top, for another dose to remove, so a real film may be less pure, or that solid. RuF4 (which is assumed to be as volatile as RhF4) leaves as fast as its vapour pressure in the model allows at 100 to 125 °C in rev-vdW-DF2; 150 to 225 °C in r²SCAN+rVV10; 150 to 200 °C in optB88-vdW. That rate is an upper bound, and the pressure can be several powers of ten off, so any etching, onset or end of growth there is unsure. At 150 °C in optB88-vdW the cycles don't settle, but swing, and their mean is given. Such swings need the model's uniform layer, and may not be real. Up to 400 °C the film is etched as RuF4 (which is assumed to be as volatile as RhF4) in only some functionals (400 °C in RPBE), so that may be their error. At 150 °C in optB88-vdW the face grows under a layer of RuF3*, whose volatility is assumed and whose size is rough, so that growth may be false.", "rev-vdW-DF2": 423.0, "r²SCAN+rVV10": 473.0, "optB88-vdW": 423.0}, {"member": "RuH2(PF3)4", "note": "None up to 923 K in RPBE. Perhaps lower in r²SCAN+rVV10. How much of it would form wasn't calculated. ", "rev-vdW-DF2": 623.0, "optB88-vdW": 498.0}, {"member": "RuO4", "note": "None up to 923 K in r²SCAN+rVV10 and RPBE. The cycles already deposit from 773 K in optB88-vdW (solid RuO2), and only the favouring of that solid keeps this from counting. How much of it would form wasn't calculated. At 525 °C rev-vdW-DF2 favours solid RuO2 after RuO4, by 0.29 eV an atom. The model keeps such atoms on top, for another dose to remove, so a real film may be less pure, or that solid. RuO3 leaves as fast as its vapour pressure in the model allows at 425 to 650 °C in rev-vdW-DF2; 625 to 650 °C in r²SCAN+rVV10; 450 to 650 °C in optB88-vdW. That rate is an upper bound, and the pressure can be several powers of ten off, so any etching, onset or end of growth there is unsure. Up to 400 °C the film is etched as RuO3 in only some functionals (375 to 400 °C in RPBE), so that may be their error. At 375 °C that gas's vapour pressure is about 1e-7 Pa in rev-vdW-DF2, 1e-12 Pa in r²SCAN+rVV10, 1e-7 Pa in optB88-vdW and 1e4 Pa in RPBE.", "rev-vdW-DF2": 798.0, "optB88-vdW": 798.0}, {"member": "RuOF4", "note": "None up to 923 K in RPBE. With shared crowding, 723 K. At 475 °C, in most or all of the last cycles, rev-vdW-DF2 favours solid RuO2 after RuOF4, by 0.32 eV an atom; and C after CH3OH, by 0.32 eV an atom. The model keeps such atoms on top, for another dose to remove, so a real film may be less pure, or that solid. RuF4 (which is assumed to be as volatile as RhF4) or RuOF3 (which is assumed to be as volatile as MoOF3) leaves as fast as its vapour pressure in the model allows at 100 °C in rev-vdW-DF2; 150 to 225 °C in r²SCAN+rVV10; 150 to 200 °C in optB88-vdW. That rate is an upper bound, and the pressure can be several powers of ten off, so any etching, onset or end of growth there is unsure. Up to 400 °C the film is etched as RuF4 (which is assumed to be as volatile as RhF4) in only some functionals (325 °C in RPBE), so that may be their error. Up to 400 °C the film is etched as RuOF3 (which is assumed to be as volatile as MoOF3) in only some functionals (350 to 400 °C in RPBE), so that may be their error. Whether the film grows up to 400 °C in rev-vdW-DF2 is reversed if a metal atom can join or leave the film with one halogen, as at a kink.", "rev-vdW-DF2": 748.0, "r²SCAN+rVV10": 473.0, "optB88-vdW": 448.0}, {"member": "[RuCl2(CO)3]2", "note": "The precursor's carbon has no sink in the model's main runs, so any that stays shuts the face, and limits the growth by assumption. A lack of deposition by the precursor alone, or a window's upper end, is therefore no sign that it's stable. In the other limit, if its carbon can also become graphite with no barrier, which may be too easy, the precursor alone first goes on depositing at 300 °C in rev-vdW-DF2. Only bare C atoms and chains become graphite, so any other fragments can jam the face, and delay that by over 100 K. RuCl3 (which is assumed to be as volatile as RuI3) leaves as fast as its vapour pressure in the model allows at 425 to 475 °C in rev-vdW-DF2; 375 to 550 °C in r²SCAN+rVV10; 425 to 525 °C in optB88-vdW. That rate is an upper bound, and the pressure can be several powers of ten off, so any etching, onset or end of growth there is unsure.", "rev-vdW-DF2": 573.0, "r²SCAN+rVV10": 623.0, "optB88-vdW": 573.0, "RPBE": 623.0}]}, {"quantity": "the lowest temperature at which the precursor by itself goes on depositing its metal, or a carbide, nitride, oxide or phosphide of it, in K", "methods_and_checks": ["Our own mean-field simulations of thermal ALD on one face of the film, every 25 °C from 50 to 650 °C, with rate constants from plane-wave DFT: rev-vdW-DF2's structures and vibrations, and each functional's single points. Doses are 10 Pa of the precursor for 2 s and 100 Pa of each co-reactant for 10 s. optB88-vdW is close kin to rev-vdW-DF2, and RPBE has no dispersion, which can give a molecule a false barrier to landing. The model has only the film's own surface and buries free carbon only where a quantity says so, so it can miss the decomposition that ends a real window. It assumes that by-products never return, so that an uphill cycle can run, that a dose of Si or B limits itself, and that just one layer of a compound film can react in a cycle, and mixes freely. It also assumes that H and a co-reactant's own species don't crowd the precursor's, though in DFT's layers they do. Many windows rest on that, so a note gives rev-vdW-DF2's value with shared crowding where it differs. Each cycle has its own list of steps, whose choice can change a carbon-bearing precursor's growth hundreds of times, and decide whether there is any. A full layer can jam, since a step's products need their whole size in it, which can give a false lack of growth. Growth can be very sensitive to those sizes: making one residue 7% smaller cut one cycle's a hundredfold, and giving fragments that differ only in H their own sizes, in place of one, moved some onsets by over 200 K, in several functionals alike. Growth counts as the film's where it's near its composition, the precursor doesn't go on depositing with its residues, and no one foreign solid stays favoured, with over one atom a nm² of its foreign elements on the face, through all the doses (in unlimited growth, the precursor's) of the last cycle, or of most of the last ones where they swing. One usually is after some dose, so a real film may be impure. Growth doesn't count as self-limited where a longer dose of the precursor, or of a co-reactant with Al or Zn, was found to raise the deposit steeply, to several layers. All four functionals put every checked deposition from a halide, a carbonyl or RuO4 too far uphill, by about half of its enthalpy's mean size, so a lack of growth, or etching, may be false even where they agree. This model missed our pass mark against published processes (70% of each outcome right, and temperatures within 50 K, better than guessing their median and 75% in order). So did an earlier version, whose cases guided its changes. It ran at its own doses, on flat faces, and is fitted to no case, but wasn't built blind to any. Growth counted, self-limited or not, at any temperature that the paper tried, unless one foreign solid stayed favoured. The figures are rev-vdW-DF2's. Its new cases are too few for a pass. Of 6 processes that grew the metal, it grew it in 3, but all of those are just old cases with one more dose. In 6 that grew an oxide or a nitride, it grew no metal, but nothing else either. For 7 precursors, its temperatures of decomposition were a mean 219 K from the published ones (42% of the absolute temperature; +162 K with its sign), or 120 K (23%; +40 K) if their carbon can become graphite, against 85 K for guessing their median. Many of the published ones are only upper bounds, and one is disputed. On the old cases, which are no test of the changes, it grew the metal in 19 of the 24 that did (RPBE in 4, and rev-vdW-DF2 in 2 if every adsorbate crowds every other), and wrongly in 3 of the 11 that didn't. It was off by 78 K (16%; +58 K) in 18 lowest reported temperatures of growth, against 47 K for guessing, and by 267 K (50%; +255 K) in 8 of decomposition, or 126 K (24%; +37 K) with graphite, against 86 K. Temperatures outside 50 to 650 °C count as those ends, and without graphite 9 of the 15 precursors didn't decompose below 650 °C. Most of the processes that grew the metal burn the ligands of Ru, Rh or Ir, and none confirms the model's growth from a chloride, or of a silicide or an aluminide. The model also missed our pass mark on published processes for Co, Cu, Ni, Pt, W and four nitrides, with no silicide or aluminide among them. They were listed beforehand, but the model was then changed after runs on closely related cycles, and a few weren't calculated. In rev-vdW-DF2 it grew the metal in 13 of 15 that did (7 if every adsorbate crowds every other, and 4 in RPBE), though two of those were only a Cu precursor's own decomposition. The count stayed at 13 until more of nitrogen's steps were added, which made it 14, but that came after these results had been seen, so the gain is no test. It grew the metal in just 2 of 12 more that had been set aside as poorer tests. It grew a conducting nitride in 2 of 10 that did, and only from 450 °C. Of 28 that gave an oxide, another nitride or nothing, it wrongly grew the conductor in 11 (4 with that crowding), and nothing in 14. With O₂ or O₃ as the only co-reactant, all 12 processes of Co, Cu, Ni and W really gave oxides, but it gave the metal in 7. It was off by a mean 122 K (23% of the absolute temperature; +89 K with its sign) in 11 lowest reported temperatures of growth, most of all on the nitrides, against 79 K for guessing their median. In 11 temperatures of decomposition, many only bounds and none on Cu or Ni, it was off by 264 K (51%; +264 K), or 135 K (26%; +84 K) with graphite, against 66 K. Those figures count as 650 °C the 2 that didn't grow below that, and the 7 that didn't decompose (1 with graphite)."], "members": [{"member": "Ru(C2H5)Cp(CO)2", "note": "No temperature can be given in rev-vdW-DF2, r²SCAN+rVV10, optB88-vdW and RPBE. The precursor's carbon has no sink in the model's main runs, so any that stays shuts the face, and limits the growth by assumption. A lack of deposition by the precursor alone, or a window's upper end, is therefore no sign that it's stable. In the other limit, if its carbon can also become graphite with no barrier, which may be too easy, the precursor alone first goes on depositing at 375 °C in rev-vdW-DF2. Only bare C atoms and chains become graphite, so any other fragments can jam the face, and delay that by over 100 K."}, {"member": "Ru(C6H6)(chd)", "note": "No temperature can be given in RPBE. Perhaps lower in rev-vdW-DF2, r²SCAN+rVV10 and optB88-vdW. The precursor's carbon has no sink in the model's main runs, so any that stays shuts the face, and limits the growth by assumption. A lack of deposition by the precursor alone, or a window's upper end, is therefore no sign that it's stable. In the other limit, if its carbon can also become graphite with no barrier, which may be too easy, the precursor alone first goes on depositing at 50 °C in rev-vdW-DF2. Only bare C atoms and chains become graphite, so any other fragments can jam the face, and delay that by over 100 K."}, {"member": "Ru(C6H6)(tmm)", "note": "No temperature can be given in rev-vdW-DF2, r²SCAN+rVV10, optB88-vdW and RPBE. The precursor's carbon has no sink in the model's main runs, so any that stays shuts the face, and limits the growth by assumption. A lack of deposition by the precursor alone, or a window's upper end, is therefore no sign that it's stable. In the other limit, if its carbon can also become graphite with no barrier, which may be too easy, the precursor alone first goes on depositing at 275 °C in rev-vdW-DF2. Only bare C atoms and chains become graphite, so any other fragments can jam the face, and delay that by over 100 K."}, {"member": "Ru(CH2CHCH2)2(cod)", "note": "No temperature can be given in rev-vdW-DF2, r²SCAN+rVV10, optB88-vdW and RPBE. The precursor's carbon has no sink in the model's main runs, so any that stays shuts the face, and limits the growth by assumption. A lack of deposition by the precursor alone, or a window's upper end, is therefore no sign that it's stable. In the other limit, if its carbon can also become graphite with no barrier, which may be too easy, the precursor alone first goes on depositing at 350 °C in rev-vdW-DF2. Only bare C atoms and chains become graphite, so any other fragments can jam the face, and delay that by over 100 K."}, {"member": "Ru(CH2CHCHCH2)(CO)3", "note": "No temperature can be given in r²SCAN+rVV10 and RPBE. With shared crowding, 873 K. As the precursor lands, a ligand already lets go of much of its hold on the metal, so its binding includes that, and its first barriers aren't those of the whole molecule. Whether a search finds such a form is partly chance, and can make similar precursors' binding differ by over 2 eV. The precursor's carbon has no sink in the model's main runs, so any that stays shuts the face, and limits the growth by assumption. A lack of deposition by the precursor alone, or a window's upper end, is therefore no sign that it's stable. In the other limit, if its carbon can also become graphite with no barrier, which may be too easy, the precursor alone first goes on depositing at 250 °C in rev-vdW-DF2. Only bare C atoms and chains become graphite, so any other fragments can jam the face, and delay that by over 100 K.", "rev-vdW-DF2": 898.0, "optB88-vdW": 848.0}, {"member": "Ru(CH2CHCHCH2)(PhEt)", "note": "No temperature can be given in rev-vdW-DF2, r²SCAN+rVV10, optB88-vdW and RPBE. As the precursor lands, a ligand already lets go of much of its hold on the metal, so its binding includes that, and its first barriers aren't those of the whole molecule. Whether a search finds such a form is partly chance, and can make similar precursors' binding differ by over 2 eV. The precursor's carbon has no sink in the model's main runs, so any that stays shuts the face, and limits the growth by assumption. A lack of deposition by the precursor alone, or a window's upper end, is therefore no sign that it's stable. In the other limit, if its carbon can also become graphite with no barrier, which may be too easy, the precursor alone first goes on depositing at 200 °C in rev-vdW-DF2. Only bare C atoms and chains become graphite, so any other fragments can jam the face, and delay that by over 100 K."}, {"member": "Ru(CH3)Cp(CO)2", "note": "No temperature can be given in rev-vdW-DF2, r²SCAN+rVV10, optB88-vdW and RPBE. The precursor's carbon has no sink in the model's main runs, so any that stays shuts the face, and limits the growth by assumption. A lack of deposition by the precursor alone, or a window's upper end, is therefore no sign that it's stable. In the other limit, if its carbon can also become graphite with no barrier, which may be too easy, the precursor alone first goes on depositing at 400 °C in rev-vdW-DF2. Only bare C atoms and chains become graphite, so any other fragments can jam the face, and delay that by over 100 K."}, {"member": "Ru(CO)5", "note": "Perhaps lower in optB88-vdW and RPBE. The precursor's carbon has no sink in the model's main runs, so any that stays shuts the face, and limits the growth by assumption. A lack of deposition by the precursor alone, or a window's upper end, is therefore no sign that it's stable. In the other limit, if its carbon can also become graphite with no barrier, which may be too easy, the precursor alone first goes on depositing at 75 °C in rev-vdW-DF2. Only bare C atoms and chains become graphite, so any other fragments can jam the face, and delay that by over 100 K.", "rev-vdW-DF2": 348.0, "r²SCAN+rVV10": 398.0}, {"member": "Ru(EtCp)(dmpd)", "note": "No temperature can be given in rev-vdW-DF2, r²SCAN+rVV10, optB88-vdW and RPBE. The precursor's carbon has no sink in the model's main runs, so any that stays shuts the face, and limits the growth by assumption. A lack of deposition by the precursor alone, or a window's upper end, is therefore no sign that it's stable. In the other limit, if its carbon can also become graphite with no barrier, which may be too easy, the precursor alone first goes on depositing at 250 °C in rev-vdW-DF2. Only bare C atoms and chains become graphite, so any other fragments can jam the face, and delay that by over 100 K."}, {"member": "Ru(EtCp)2", "note": "No temperature can be given in rev-vdW-DF2, r²SCAN+rVV10, optB88-vdW and RPBE. The precursor's carbon has no sink in the model's main runs, so any that stays shuts the face, and limits the growth by assumption. A lack of deposition by the precursor alone, or a window's upper end, is therefore no sign that it's stable. In the other limit, if its carbon can also become graphite with no barrier, which may be too easy, the precursor alone first goes on depositing at 250 °C in rev-vdW-DF2. Only bare C atoms and chains become graphite, so any other fragments can jam the face, and delay that by over 100 K."}, {"member": "Ru(Me-amd)2(CO)2", "note": "No temperature can be given in rev-vdW-DF2, r²SCAN+rVV10, optB88-vdW and RPBE. As the precursor lands, a ligand already lets go of much of its hold on the metal, so its binding includes that, and its first barriers aren't those of the whole molecule. Whether a search finds such a form is partly chance, and can make similar precursors' binding differ by over 2 eV. The precursor's carbon has no sink in the model's main runs, so any that stays shuts the face, and limits the growth by assumption. A lack of deposition by the precursor alone, or a window's upper end, is therefore no sign that it's stable. In the other limit, if its carbon can also become graphite with no barrier, which may be too easy, the precursor alone first goes on depositing at 175 °C in rev-vdW-DF2. Only bare C atoms and chains become graphite, so any other fragments can jam the face, and delay that by over 100 K."}, {"member": "Ru(MeCp)2", "note": "No temperature can be given in rev-vdW-DF2, r²SCAN+rVV10, optB88-vdW and RPBE. The precursor's carbon has no sink in the model's main runs, so any that stays shuts the face, and limits the growth by assumption. A lack of deposition by the precursor alone, or a window's upper end, is therefore no sign that it's stable. In the other limit, if its carbon can also become graphite with no barrier, which may be too easy, the precursor alone first goes on depositing at 375 °C in rev-vdW-DF2. Only bare C atoms and chains become graphite, so any other fragments can jam the face, and delay that by over 100 K."}, {"member": "Ru(PF3)5", "note": "None up to 923 K in rev-vdW-DF2 and RPBE.", "r²SCAN+rVV10": 748.0, "optB88-vdW": 648.0}, {"member": "Ru(PhEt)(chd)", "note": "No temperature can be given in rev-vdW-DF2, r²SCAN+rVV10 and RPBE. The precursor's carbon has no sink in the model's main runs, so any that stays shuts the face, and limits the growth by assumption. A lack of deposition by the precursor alone, or a window's upper end, is therefore no sign that it's stable. In the other limit, if its carbon can also become graphite with no barrier, which may be too easy, the precursor alone first goes on depositing at 225 °C in rev-vdW-DF2. Only bare C atoms and chains become graphite, so any other fragments can jam the face, and delay that by over 100 K.", "optB88-vdW": 773.0}, {"member": "Ru(acac)2(CO)2", "note": "No temperature can be given in rev-vdW-DF2, r²SCAN+rVV10, optB88-vdW and RPBE. The precursor's carbon has no sink in the model's main runs, so any that stays shuts the face, and limits the growth by assumption. A lack of deposition by the precursor alone, or a window's upper end, is therefore no sign that it's stable. In the other limit, if its carbon can also become graphite with no barrier, which may be too easy, the precursor alone first goes on depositing at 175 °C in rev-vdW-DF2. Only bare C atoms and chains become graphite, so any other fragments can jam the face, and delay that by over 100 K."}, {"member": "Ru(acac)3", "note": "No temperature can be given in rev-vdW-DF2, r²SCAN+rVV10, optB88-vdW and RPBE. The precursor's carbon has no sink in the model's main runs, so any that stays shuts the face, and limits the growth by assumption. A lack of deposition by the precursor alone, or a window's upper end, is therefore no sign that it's stable. In the other limit, if its carbon can also become graphite with no barrier, which may be too easy, the precursor alone first goes on depositing at 175 °C in rev-vdW-DF2. Only bare C atoms and chains become graphite, so any other fragments can jam the face, and delay that by over 100 K."}, {"member": "Ru(chd)(CO)3", "note": "The precursor's carbon has no sink in the model's main runs, so any that stays shuts the face, and limits the growth by assumption. A lack of deposition by the precursor alone, or a window's upper end, is therefore no sign that it's stable. In the other limit, if its carbon can also become graphite with no barrier, which may be too easy, the precursor alone first goes on depositing at 100 °C in rev-vdW-DF2. Only bare C atoms and chains become graphite, so any other fragments can jam the face, and delay that by over 100 K.", "optB88-vdW": 348.0}, {"member": "Ru(cod)(CO)3", "note": "No temperature can be given in rev-vdW-DF2, r²SCAN+rVV10 and RPBE. The precursor's carbon has no sink in the model's main runs, so any that stays shuts the face, and limits the growth by assumption. A lack of deposition by the precursor alone, or a window's upper end, is therefore no sign that it's stable. In the other limit, if its carbon can also become graphite with no barrier, which may be too easy, the precursor alone first goes on depositing at 325 °C in rev-vdW-DF2. Only bare C atoms and chains become graphite, so any other fragments can jam the face, and delay that by over 100 K.", "optB88-vdW": 923.0}, {"member": "Ru(cymene)(chd)", "note": "No temperature can be given in rev-vdW-DF2, r²SCAN+rVV10, optB88-vdW and RPBE. The precursor's carbon has no sink in the model's main runs, so any that stays shuts the face, and limits the growth by assumption. A lack of deposition by the precursor alone, or a window's upper end, is therefore no sign that it's stable. In the other limit, if its carbon can also become graphite with no barrier, which may be too easy, the precursor alone first goes on depositing at 250 °C in rev-vdW-DF2. Only bare C atoms and chains become graphite, so any other fragments can jam the face, and delay that by over 100 K."}, {"member": "Ru(cymene)(tmm)", "note": "No temperature can be given in rev-vdW-DF2, r²SCAN+rVV10, optB88-vdW and RPBE. The precursor's carbon has no sink in the model's main runs, so any that stays shuts the face, and limits the growth by assumption. A lack of deposition by the precursor alone, or a window's upper end, is therefore no sign that it's stable. In the other limit, if its carbon can also become graphite with no barrier, which may be too easy, the precursor alone first goes on depositing at 250 °C in rev-vdW-DF2. Only bare C atoms and chains become graphite, so any other fragments can jam the face, and delay that by over 100 K."}, {"member": "Ru(dmbd)(CO)3", "note": "No temperature can be given in RPBE. With shared crowding, 673 K. The precursor's carbon has no sink in the model's main runs, so any that stays shuts the face, and limits the growth by assumption. A lack of deposition by the precursor alone, or a window's upper end, is therefore no sign that it's stable. In the other limit, if its carbon can also become graphite with no barrier, which may be too easy, the precursor alone first goes on depositing at 275 °C in rev-vdW-DF2. Only bare C atoms and chains become graphite, so any other fragments can jam the face, and delay that by over 100 K.", "rev-vdW-DF2": 698.0, "r²SCAN+rVV10": 723.0, "optB88-vdW": 673.0}, {"member": "Ru(dmpd)2", "note": "No temperature can be given in rev-vdW-DF2, r²SCAN+rVV10, optB88-vdW and RPBE. The precursor's carbon has no sink in the model's main runs, so any that stays shuts the face, and limits the growth by assumption. A lack of deposition by the precursor alone, or a window's upper end, is therefore no sign that it's stable. In the other limit, if its carbon can also become graphite with no barrier, which may be too easy, the precursor alone first goes on depositing at 200 °C in rev-vdW-DF2. Only bare C atoms and chains become graphite, so any other fragments can jam the face, and delay that by over 100 K."}, {"member": "Ru(hfac)2(CO)2", "note": "No temperature can be given in rev-vdW-DF2, r²SCAN+rVV10, optB88-vdW and RPBE. The precursor's carbon has no sink in the model's main runs, so any that stays shuts the face, and limits the growth by assumption. A lack of deposition by the precursor alone, or a window's upper end, is therefore no sign that it's stable. In the other limit, if its carbon can also become graphite with no barrier, which may be too easy, the precursor alone still stops up to 650 °C in rev-vdW-DF2. Other residues, or fragments that don't reach bare C, can still shut the face, so that is no sign of stability either."}, {"member": "Ru(tmm)(CO)3", "note": "No temperature can be given in RPBE. With shared crowding, 598 K. The precursor's carbon has no sink in the model's main runs, so any that stays shuts the face, and limits the growth by assumption. A lack of deposition by the precursor alone, or a window's upper end, is therefore no sign that it's stable. In the other limit, if its carbon can also become graphite with no barrier, which may be too easy, the precursor alone first goes on depositing at 300 °C in rev-vdW-DF2. Only bare C atoms and chains become graphite, so any other fragments can jam the face, and delay that by over 100 K.", "rev-vdW-DF2": 623.0, "r²SCAN+rVV10": 648.0, "optB88-vdW": 598.0}, {"member": "Ru3(CO)12", "note": "Perhaps lower in RPBE. The precursor's carbon has no sink in the model's main runs, so any that stays shuts the face, and limits the growth by assumption. A lack of deposition by the precursor alone, or a window's upper end, is therefore no sign that it's stable. In the other limit, if its carbon can also become graphite with no barrier, which may be too easy, the precursor alone first goes on depositing at 100 °C in rev-vdW-DF2. Only bare C atoms and chains become graphite, so any other fragments can jam the face, and delay that by over 100 K.", "r²SCAN+rVV10": 398.0, "optB88-vdW": 348.0}, {"member": "RuCl4", "note": "RuCl3 (which is assumed to be as volatile as RuI3) leaves as fast as its vapour pressure in the model allows at 400 to 575 °C in rev-vdW-DF2; 350 to 600 °C in r²SCAN+rVV10; 425 to 625 °C in optB88-vdW. That rate is an upper bound, and the pressure can be several powers of ten off, so any etching, onset or end of growth there is unsure. Each functional takes free RuCl4 at its own lowest spin, with 0 unpaired electrons in rev-vdW-DF2, but 4 in r²SCAN+rVV10. On the face they all began from rev-vdW-DF2's spin, so one that favours another may bind it too weakly, by up to several tenths of an eV.", "rev-vdW-DF2": 498.0, "r²SCAN+rVV10": 573.0, "optB88-vdW": 498.0, "RPBE": 698.0}, {"member": "RuCp2", "note": "No temperature can be given in rev-vdW-DF2, r²SCAN+rVV10, optB88-vdW and RPBE. The precursor's carbon has no sink in the model's main runs, so any that stays shuts the face, and limits the growth by assumption. A lack of deposition by the precursor alone, or a window's upper end, is therefore no sign that it's stable. In the other limit, if its carbon can also become graphite with no barrier, which may be too easy, the precursor alone first goes on depositing at 375 °C in rev-vdW-DF2. Only bare C atoms and chains become graphite, so any other fragments can jam the face, and delay that by over 100 K."}, {"member": "RuF5", "note": "None up to 923 K in rev-vdW-DF2, r²SCAN+rVV10, optB88-vdW and RPBE. RuF4 (which is assumed to be as volatile as RhF4) leaves as fast as its vapour pressure in the model allows at 150 °C in optB88-vdW. That rate is an upper bound, and the pressure can be several powers of ten off, so any etching, onset or end of growth there is unsure."}, {"member": "RuH2(PF3)4", "note": "None up to 923 K in RPBE. Perhaps lower in rev-vdW-DF2, r²SCAN+rVV10 and optB88-vdW."}, {"member": "RuO4", "note": "None up to 923 K in rev-vdW-DF2 and RPBE. RuO3 leaves as fast as its vapour pressure in the model allows at 425 to 650 °C in rev-vdW-DF2; 625 to 650 °C in r²SCAN+rVV10; 450 to 650 °C in optB88-vdW. That rate is an upper bound, and the pressure can be several powers of ten off, so any etching, onset or end of growth there is unsure.", "r²SCAN+rVV10": 823.0, "optB88-vdW": 898.0}, {"member": "RuOF4", "note": "None up to 923 K in rev-vdW-DF2, r²SCAN+rVV10, optB88-vdW and RPBE. RuF4 (which is assumed to be as volatile as RhF4) leaves as fast as its vapour pressure in the model allows at 100 °C in rev-vdW-DF2; 175 °C in r²SCAN+rVV10. That rate is an upper bound, and the pressure can be several powers of ten off, so any etching, onset or end of growth there is unsure."}, {"member": "[RuCl2(CO)3]2", "note": "The precursor's carbon has no sink in the model's main runs, so any that stays shuts the face, and limits the growth by assumption. A lack of deposition by the precursor alone, or a window's upper end, is therefore no sign that it's stable. In the other limit, if its carbon can also become graphite with no barrier, which may be too easy, the precursor alone first goes on depositing at 300 °C in rev-vdW-DF2. Only bare C atoms and chains become graphite, so any other fragments can jam the face, and delay that by over 100 K. RuCl3 (which is assumed to be as volatile as RuI3) leaves as fast as its vapour pressure in the model allows at 425 to 475 °C in rev-vdW-DF2; 375 to 550 °C in r²SCAN+rVV10; 425 to 525 °C in optB88-vdW. That rate is an upper bound, and the pressure can be several powers of ten off, so any etching, onset or end of growth there is unsure.", "rev-vdW-DF2": 573.0, "r²SCAN+rVV10": 623.0, "optB88-vdW": 598.0, "RPBE": 623.0}]}, {"quantity": "the lowest temperature at which one dose of the precursor by itself leaves a C atom a nm² in broken ligands, in K", "methods_and_checks": ["Our own mean-field simulations of thermal ALD on one face of the film, every 25 °C from 50 to 650 °C, with rate constants from plane-wave DFT: rev-vdW-DF2's structures and vibrations, and each functional's single points. Doses are 10 Pa of the precursor for 2 s and 100 Pa of each co-reactant for 10 s. optB88-vdW is close kin to rev-vdW-DF2, and RPBE has no dispersion, which can give a molecule a false barrier to landing. The model has only the film's own surface and buries free carbon only where a quantity says so, so it can miss the decomposition that ends a real window. It assumes that by-products never return, so that an uphill cycle can run, that a dose of Si or B limits itself, and that just one layer of a compound film can react in a cycle, and mixes freely. It also assumes that H and a co-reactant's own species don't crowd the precursor's, though in DFT's layers they do. Many windows rest on that, so a note gives rev-vdW-DF2's value with shared crowding where it differs. Each cycle has its own list of steps, whose choice can change a carbon-bearing precursor's growth hundreds of times, and decide whether there is any. A full layer can jam, since a step's products need their whole size in it, which can give a false lack of growth. Growth can be very sensitive to those sizes: making one residue 7% smaller cut one cycle's a hundredfold, and giving fragments that differ only in H their own sizes, in place of one, moved some onsets by over 200 K, in several functionals alike. Growth counts as the film's where it's near its composition, the precursor doesn't go on depositing with its residues, and no one foreign solid stays favoured, with over one atom a nm² of its foreign elements on the face, through all the doses (in unlimited growth, the precursor's) of the last cycle, or of most of the last ones where they swing. One usually is after some dose, so a real film may be impure. Growth doesn't count as self-limited where a longer dose of the precursor, or of a co-reactant with Al or Zn, was found to raise the deposit steeply, to several layers. All four functionals put every checked deposition from a halide, a carbonyl or RuO4 too far uphill, by about half of its enthalpy's mean size, so a lack of growth, or etching, may be false even where they agree. This model missed our pass mark against published processes (70% of each outcome right, and temperatures within 50 K, better than guessing their median and 75% in order). So did an earlier version, whose cases guided its changes. It ran at its own doses, on flat faces, and is fitted to no case, but wasn't built blind to any. Growth counted, self-limited or not, at any temperature that the paper tried, unless one foreign solid stayed favoured. The figures are rev-vdW-DF2's. Its new cases are too few for a pass. Of 6 processes that grew the metal, it grew it in 3, but all of those are just old cases with one more dose. In 6 that grew an oxide or a nitride, it grew no metal, but nothing else either. For 7 precursors, its temperatures of decomposition were a mean 219 K from the published ones (42% of the absolute temperature; +162 K with its sign), or 120 K (23%; +40 K) if their carbon can become graphite, against 85 K for guessing their median. Many of the published ones are only upper bounds, and one is disputed. On the old cases, which are no test of the changes, it grew the metal in 19 of the 24 that did (RPBE in 4, and rev-vdW-DF2 in 2 if every adsorbate crowds every other), and wrongly in 3 of the 11 that didn't. It was off by 78 K (16%; +58 K) in 18 lowest reported temperatures of growth, against 47 K for guessing, and by 267 K (50%; +255 K) in 8 of decomposition, or 126 K (24%; +37 K) with graphite, against 86 K. Temperatures outside 50 to 650 °C count as those ends, and without graphite 9 of the 15 precursors didn't decompose below 650 °C. Most of the processes that grew the metal burn the ligands of Ru, Rh or Ir, and none confirms the model's growth from a chloride, or of a silicide or an aluminide. The model also missed our pass mark on published processes for Co, Cu, Ni, Pt, W and four nitrides, with no silicide or aluminide among them. They were listed beforehand, but the model was then changed after runs on closely related cycles, and a few weren't calculated. In rev-vdW-DF2 it grew the metal in 13 of 15 that did (7 if every adsorbate crowds every other, and 4 in RPBE), though two of those were only a Cu precursor's own decomposition. The count stayed at 13 until more of nitrogen's steps were added, which made it 14, but that came after these results had been seen, so the gain is no test. It grew the metal in just 2 of 12 more that had been set aside as poorer tests. It grew a conducting nitride in 2 of 10 that did, and only from 450 °C. Of 28 that gave an oxide, another nitride or nothing, it wrongly grew the conductor in 11 (4 with that crowding), and nothing in 14. With O₂ or O₃ as the only co-reactant, all 12 processes of Co, Cu, Ni and W really gave oxides, but it gave the metal in 7. It was off by a mean 122 K (23% of the absolute temperature; +89 K with its sign) in 11 lowest reported temperatures of growth, most of all on the nitrides, against 79 K for guessing their median. In 11 temperatures of decomposition, many only bounds and none on Cu or Ni, it was off by 264 K (51%; +264 K), or 135 K (26%; +84 K) with graphite, against 66 K. Those figures count as 650 °C the 2 that didn't grow below that, and the 7 that didn't decompose (1 with graphite)."], "members": [{"member": "Ru(C2H5)Cp(CO)2", "note": "Perhaps lower in rev-vdW-DF2, r²SCAN+rVV10, optB88-vdW and RPBE. The precursor's carbon has no sink in the model's main runs, so any that stays shuts the face, and limits the growth by assumption. A lack of deposition by the precursor alone, or a window's upper end, is therefore no sign that it's stable. In the other limit, if its carbon can also become graphite with no barrier, which may be too easy, the precursor alone first goes on depositing at 375 °C in rev-vdW-DF2. Only bare C atoms and chains become graphite, so any other fragments can jam the face, and delay that by over 100 K."}, {"member": "Ru(C6H6)(chd)", "note": "None up to 923 K in RPBE. Perhaps lower in rev-vdW-DF2, r²SCAN+rVV10 and optB88-vdW. The precursor's carbon has no sink in the model's main runs, so any that stays shuts the face, and limits the growth by assumption. A lack of deposition by the precursor alone, or a window's upper end, is therefore no sign that it's stable. In the other limit, if its carbon can also become graphite with no barrier, which may be too easy, the precursor alone first goes on depositing at 50 °C in rev-vdW-DF2. Only bare C atoms and chains become graphite, so any other fragments can jam the face, and delay that by over 100 K."}, {"member": "Ru(C6H6)(tmm)", "note": "None up to 923 K in RPBE. Perhaps lower in rev-vdW-DF2, r²SCAN+rVV10 and optB88-vdW. The precursor's carbon has no sink in the model's main runs, so any that stays shuts the face, and limits the growth by assumption. A lack of deposition by the precursor alone, or a window's upper end, is therefore no sign that it's stable. In the other limit, if its carbon can also become graphite with no barrier, which may be too easy, the precursor alone first goes on depositing at 275 °C in rev-vdW-DF2. Only bare C atoms and chains become graphite, so any other fragments can jam the face, and delay that by over 100 K."}, {"member": "Ru(CH2CHCH2)2(cod)", "note": "None up to 923 K in RPBE. Perhaps lower in rev-vdW-DF2, r²SCAN+rVV10 and optB88-vdW. The precursor's carbon has no sink in the model's main runs, so any that stays shuts the face, and limits the growth by assumption. A lack of deposition by the precursor alone, or a window's upper end, is therefore no sign that it's stable. In the other limit, if its carbon can also become graphite with no barrier, which may be too easy, the precursor alone first goes on depositing at 350 °C in rev-vdW-DF2. Only bare C atoms and chains become graphite, so any other fragments can jam the face, and delay that by over 100 K."}, {"member": "Ru(CH2CHCHCH2)(CO)3", "note": "Perhaps lower in rev-vdW-DF2, r²SCAN+rVV10, optB88-vdW and RPBE. As the precursor lands, a ligand already lets go of much of its hold on the metal, so its binding includes that, and its first barriers aren't those of the whole molecule. Whether a search finds such a form is partly chance, and can make similar precursors' binding differ by over 2 eV. The precursor's carbon has no sink in the model's main runs, so any that stays shuts the face, and limits the growth by assumption. A lack of deposition by the precursor alone, or a window's upper end, is therefore no sign that it's stable. In the other limit, if its carbon can also become graphite with no barrier, which may be too easy, the precursor alone first goes on depositing at 250 °C in rev-vdW-DF2. Only bare C atoms and chains become graphite, so any other fragments can jam the face, and delay that by over 100 K."}, {"member": "Ru(CH2CHCHCH2)(PhEt)", "note": "Perhaps lower in rev-vdW-DF2, r²SCAN+rVV10, optB88-vdW and RPBE. As the precursor lands, a ligand already lets go of much of its hold on the metal, so its binding includes that, and its first barriers aren't those of the whole molecule. Whether a search finds such a form is partly chance, and can make similar precursors' binding differ by over 2 eV. The precursor's carbon has no sink in the model's main runs, so any that stays shuts the face, and limits the growth by assumption. A lack of deposition by the precursor alone, or a window's upper end, is therefore no sign that it's stable. In the other limit, if its carbon can also become graphite with no barrier, which may be too easy, the precursor alone first goes on depositing at 200 °C in rev-vdW-DF2. Only bare C atoms and chains become graphite, so any other fragments can jam the face, and delay that by over 100 K."}, {"member": "Ru(CH3)Cp(CO)2", "note": "Perhaps lower in rev-vdW-DF2, r²SCAN+rVV10, optB88-vdW and RPBE. The precursor's carbon has no sink in the model's main runs, so any that stays shuts the face, and limits the growth by assumption. A lack of deposition by the precursor alone, or a window's upper end, is therefore no sign that it's stable. In the other limit, if its carbon can also become graphite with no barrier, which may be too easy, the precursor alone first goes on depositing at 400 °C in rev-vdW-DF2. Only bare C atoms and chains become graphite, so any other fragments can jam the face, and delay that by over 100 K."}, {"member": "Ru(CO)5", "note": "None up to 923 K in RPBE. The precursor's carbon has no sink in the model's main runs, so any that stays shuts the face, and limits the growth by assumption. A lack of deposition by the precursor alone, or a window's upper end, is therefore no sign that it's stable. In the other limit, if its carbon can also become graphite with no barrier, which may be too easy, the precursor alone first goes on depositing at 75 °C in rev-vdW-DF2. Only bare C atoms and chains become graphite, so any other fragments can jam the face, and delay that by over 100 K.", "rev-vdW-DF2": 848.0, "r²SCAN+rVV10": 898.0, "optB88-vdW": 848.0}, {"member": "Ru(EtCp)(dmpd)", "note": "None up to 923 K in RPBE. Perhaps lower in rev-vdW-DF2, r²SCAN+rVV10 and optB88-vdW. The precursor's carbon has no sink in the model's main runs, so any that stays shuts the face, and limits the growth by assumption. A lack of deposition by the precursor alone, or a window's upper end, is therefore no sign that it's stable. In the other limit, if its carbon can also become graphite with no barrier, which may be too easy, the precursor alone first goes on depositing at 250 °C in rev-vdW-DF2. Only bare C atoms and chains become graphite, so any other fragments can jam the face, and delay that by over 100 K."}, {"member": "Ru(EtCp)2", "note": "None up to 923 K in RPBE. Perhaps lower in rev-vdW-DF2, r²SCAN+rVV10 and optB88-vdW. The precursor's carbon has no sink in the model's main runs, so any that stays shuts the face, and limits the growth by assumption. A lack of deposition by the precursor alone, or a window's upper end, is therefore no sign that it's stable. In the other limit, if its carbon can also become graphite with no barrier, which may be too easy, the precursor alone first goes on depositing at 250 °C in rev-vdW-DF2. Only bare C atoms and chains become graphite, so any other fragments can jam the face, and delay that by over 100 K."}, {"member": "Ru(Me-amd)2(CO)2", "note": "Perhaps lower in rev-vdW-DF2, r²SCAN+rVV10, optB88-vdW and RPBE. As the precursor lands, a ligand already lets go of much of its hold on the metal, so its binding includes that, and its first barriers aren't those of the whole molecule. Whether a search finds such a form is partly chance, and can make similar precursors' binding differ by over 2 eV. The precursor's carbon has no sink in the model's main runs, so any that stays shuts the face, and limits the growth by assumption. A lack of deposition by the precursor alone, or a window's upper end, is therefore no sign that it's stable. In the other limit, if its carbon can also become graphite with no barrier, which may be too easy, the precursor alone first goes on depositing at 175 °C in rev-vdW-DF2. Only bare C atoms and chains become graphite, so any other fragments can jam the face, and delay that by over 100 K."}, {"member": "Ru(MeCp)2", "note": "None up to 923 K in RPBE. Perhaps lower in rev-vdW-DF2, r²SCAN+rVV10 and optB88-vdW. The precursor's carbon has no sink in the model's main runs, so any that stays shuts the face, and limits the growth by assumption. A lack of deposition by the precursor alone, or a window's upper end, is therefore no sign that it's stable. In the other limit, if its carbon can also become graphite with no barrier, which may be too easy, the precursor alone first goes on depositing at 375 °C in rev-vdW-DF2. Only bare C atoms and chains become graphite, so any other fragments can jam the face, and delay that by over 100 K."}, {"member": "Ru(PhEt)(chd)", "note": "None up to 923 K in RPBE. Perhaps lower in rev-vdW-DF2, r²SCAN+rVV10 and optB88-vdW. The precursor's carbon has no sink in the model's main runs, so any that stays shuts the face, and limits the growth by assumption. A lack of deposition by the precursor alone, or a window's upper end, is therefore no sign that it's stable. In the other limit, if its carbon can also become graphite with no barrier, which may be too easy, the precursor alone first goes on depositing at 225 °C in rev-vdW-DF2. Only bare C atoms and chains become graphite, so any other fragments can jam the face, and delay that by over 100 K."}, {"member": "Ru(acac)2(CO)2", "note": "None up to 923 K in RPBE. Perhaps lower in rev-vdW-DF2, r²SCAN+rVV10 and optB88-vdW. The precursor's carbon has no sink in the model's main runs, so any that stays shuts the face, and limits the growth by assumption. A lack of deposition by the precursor alone, or a window's upper end, is therefore no sign that it's stable. In the other limit, if its carbon can also become graphite with no barrier, which may be too easy, the precursor alone first goes on depositing at 175 °C in rev-vdW-DF2. Only bare C atoms and chains become graphite, so any other fragments can jam the face, and delay that by over 100 K."}, {"member": "Ru(acac)3", "note": "None up to 923 K in RPBE. Perhaps lower in rev-vdW-DF2, r²SCAN+rVV10 and optB88-vdW. The precursor's carbon has no sink in the model's main runs, so any that stays shuts the face, and limits the growth by assumption. A lack of deposition by the precursor alone, or a window's upper end, is therefore no sign that it's stable. In the other limit, if its carbon can also become graphite with no barrier, which may be too easy, the precursor alone first goes on depositing at 175 °C in rev-vdW-DF2. Only bare C atoms and chains become graphite, so any other fragments can jam the face, and delay that by over 100 K."}, {"member": "Ru(chd)(CO)3", "note": "With shared crowding, 623 K. The precursor's carbon has no sink in the model's main runs, so any that stays shuts the face, and limits the growth by assumption. A lack of deposition by the precursor alone, or a window's upper end, is therefore no sign that it's stable. In the other limit, if its carbon can also become graphite with no barrier, which may be too easy, the precursor alone first goes on depositing at 100 °C in rev-vdW-DF2. Only bare C atoms and chains become graphite, so any other fragments can jam the face, and delay that by over 100 K.", "rev-vdW-DF2": 598.0, "r²SCAN+rVV10": 623.0, "optB88-vdW": 573.0}, {"member": "Ru(cod)(CO)3", "note": "Perhaps lower in rev-vdW-DF2, r²SCAN+rVV10, optB88-vdW and RPBE. The precursor's carbon has no sink in the model's main runs, so any that stays shuts the face, and limits the growth by assumption. A lack of deposition by the precursor alone, or a window's upper end, is therefore no sign that it's stable. In the other limit, if its carbon can also become graphite with no barrier, which may be too easy, the precursor alone first goes on depositing at 325 °C in rev-vdW-DF2. Only bare C atoms and chains become graphite, so any other fragments can jam the face, and delay that by over 100 K."}, {"member": "Ru(cymene)(chd)", "note": "None up to 923 K in RPBE. Perhaps lower in rev-vdW-DF2, r²SCAN+rVV10 and optB88-vdW. The precursor's carbon has no sink in the model's main runs, so any that stays shuts the face, and limits the growth by assumption. A lack of deposition by the precursor alone, or a window's upper end, is therefore no sign that it's stable. In the other limit, if its carbon can also become graphite with no barrier, which may be too easy, the precursor alone first goes on depositing at 250 °C in rev-vdW-DF2. Only bare C atoms and chains become graphite, so any other fragments can jam the face, and delay that by over 100 K."}, {"member": "Ru(cymene)(tmm)", "note": "None up to 923 K in RPBE. Perhaps lower in rev-vdW-DF2, r²SCAN+rVV10 and optB88-vdW. The precursor's carbon has no sink in the model's main runs, so any that stays shuts the face, and limits the growth by assumption. A lack of deposition by the precursor alone, or a window's upper end, is therefore no sign that it's stable. In the other limit, if its carbon can also become graphite with no barrier, which may be too easy, the precursor alone first goes on depositing at 250 °C in rev-vdW-DF2. Only bare C atoms and chains become graphite, so any other fragments can jam the face, and delay that by over 100 K."}, {"member": "Ru(dmbd)(CO)3", "note": "Perhaps lower in rev-vdW-DF2, r²SCAN+rVV10, optB88-vdW and RPBE. The precursor's carbon has no sink in the model's main runs, so any that stays shuts the face, and limits the growth by assumption. A lack of deposition by the precursor alone, or a window's upper end, is therefore no sign that it's stable. In the other limit, if its carbon can also become graphite with no barrier, which may be too easy, the precursor alone first goes on depositing at 275 °C in rev-vdW-DF2. Only bare C atoms and chains become graphite, so any other fragments can jam the face, and delay that by over 100 K."}, {"member": "Ru(dmpd)2", "note": "None up to 923 K in RPBE. Perhaps lower in rev-vdW-DF2, r²SCAN+rVV10 and optB88-vdW. The precursor's carbon has no sink in the model's main runs, so any that stays shuts the face, and limits the growth by assumption. A lack of deposition by the precursor alone, or a window's upper end, is therefore no sign that it's stable. In the other limit, if its carbon can also become graphite with no barrier, which may be too easy, the precursor alone first goes on depositing at 200 °C in rev-vdW-DF2. Only bare C atoms and chains become graphite, so any other fragments can jam the face, and delay that by over 100 K."}, {"member": "Ru(hfac)2(CO)2", "note": "None up to 923 K in RPBE. Perhaps lower in optB88-vdW. The precursor's carbon has no sink in the model's main runs, so any that stays shuts the face, and limits the growth by assumption. A lack of deposition by the precursor alone, or a window's upper end, is therefore no sign that it's stable. In the other limit, if its carbon can also become graphite with no barrier, which may be too easy, the precursor alone still stops up to 650 °C in rev-vdW-DF2. Other residues, or fragments that don't reach bare C, can still shut the face, so that is no sign of stability either.", "rev-vdW-DF2": 348.0}, {"member": "Ru(tmm)(CO)3", "note": "Perhaps lower in rev-vdW-DF2, r²SCAN+rVV10, optB88-vdW and RPBE. The precursor's carbon has no sink in the model's main runs, so any that stays shuts the face, and limits the growth by assumption. A lack of deposition by the precursor alone, or a window's upper end, is therefore no sign that it's stable. In the other limit, if its carbon can also become graphite with no barrier, which may be too easy, the precursor alone first goes on depositing at 300 °C in rev-vdW-DF2. Only bare C atoms and chains become graphite, so any other fragments can jam the face, and delay that by over 100 K."}, {"member": "Ru3(CO)12", "note": "None up to 923 K in RPBE. The precursor's carbon has no sink in the model's main runs, so any that stays shuts the face, and limits the growth by assumption. A lack of deposition by the precursor alone, or a window's upper end, is therefore no sign that it's stable. In the other limit, if its carbon can also become graphite with no barrier, which may be too easy, the precursor alone first goes on depositing at 100 °C in rev-vdW-DF2. Only bare C atoms and chains become graphite, so any other fragments can jam the face, and delay that by over 100 K.", "rev-vdW-DF2": 848.0, "r²SCAN+rVV10": 898.0, "optB88-vdW": 848.0}, {"member": "RuCp2", "note": "None up to 923 K in RPBE. Perhaps lower in rev-vdW-DF2, r²SCAN+rVV10 and optB88-vdW. The precursor's carbon has no sink in the model's main runs, so any that stays shuts the face, and limits the growth by assumption. A lack of deposition by the precursor alone, or a window's upper end, is therefore no sign that it's stable. In the other limit, if its carbon can also become graphite with no barrier, which may be too easy, the precursor alone first goes on depositing at 375 °C in rev-vdW-DF2. Only bare C atoms and chains become graphite, so any other fragments can jam the face, and delay that by over 100 K."}, {"member": "[RuCl2(CO)3]2", "note": "None up to 923 K in rev-vdW-DF2, r²SCAN+rVV10, optB88-vdW and RPBE. The precursor's carbon has no sink in the model's main runs, so any that stays shuts the face, and limits the growth by assumption. A lack of deposition by the precursor alone, or a window's upper end, is therefore no sign that it's stable. In the other limit, if its carbon can also become graphite with no barrier, which may be too easy, the precursor alone first goes on depositing at 300 °C in rev-vdW-DF2. Only bare C atoms and chains become graphite, so any other fragments can jam the face, and delay that by over 100 K. RuCl3 (which is assumed to be as volatile as RuI3) leaves as fast as its vapour pressure in the model allows at 425 to 475 °C in rev-vdW-DF2; 375 to 550 °C in r²SCAN+rVV10; 425 to 525 °C in optB88-vdW. That rate is an upper bound, and the pressure can be several powers of ten off, so any etching, onset or end of growth there is unsure."}]}, {"quantity": "the lowest temperature at which the precursor by itself goes on depositing if its carbon can also become graphite with no barrier, in K", "methods_and_checks": ["Our own mean-field simulations of thermal ALD on one face of the film, every 25 °C from 50 to 650 °C, with rate constants from plane-wave DFT: rev-vdW-DF2's structures and vibrations, and each functional's single points. Doses are 10 Pa of the precursor for 2 s and 100 Pa of each co-reactant for 10 s. optB88-vdW is close kin to rev-vdW-DF2, and RPBE has no dispersion, which can give a molecule a false barrier to landing. The model has only the film's own surface and buries free carbon only where a quantity says so, so it can miss the decomposition that ends a real window. It assumes that by-products never return, so that an uphill cycle can run, that a dose of Si or B limits itself, and that just one layer of a compound film can react in a cycle, and mixes freely. It also assumes that H and a co-reactant's own species don't crowd the precursor's, though in DFT's layers they do. Many windows rest on that, so a note gives rev-vdW-DF2's value with shared crowding where it differs. Each cycle has its own list of steps, whose choice can change a carbon-bearing precursor's growth hundreds of times, and decide whether there is any. A full layer can jam, since a step's products need their whole size in it, which can give a false lack of growth. Growth can be very sensitive to those sizes: making one residue 7% smaller cut one cycle's a hundredfold, and giving fragments that differ only in H their own sizes, in place of one, moved some onsets by over 200 K, in several functionals alike. Growth counts as the film's where it's near its composition, the precursor doesn't go on depositing with its residues, and no one foreign solid stays favoured, with over one atom a nm² of its foreign elements on the face, through all the doses (in unlimited growth, the precursor's) of the last cycle, or of most of the last ones where they swing. One usually is after some dose, so a real film may be impure. Growth doesn't count as self-limited where a longer dose of the precursor, or of a co-reactant with Al or Zn, was found to raise the deposit steeply, to several layers. All four functionals put every checked deposition from a halide, a carbonyl or RuO4 too far uphill, by about half of its enthalpy's mean size, so a lack of growth, or etching, may be false even where they agree. This model missed our pass mark against published processes (70% of each outcome right, and temperatures within 50 K, better than guessing their median and 75% in order). So did an earlier version, whose cases guided its changes. It ran at its own doses, on flat faces, and is fitted to no case, but wasn't built blind to any. Growth counted, self-limited or not, at any temperature that the paper tried, unless one foreign solid stayed favoured. The figures are rev-vdW-DF2's. Its new cases are too few for a pass. Of 6 processes that grew the metal, it grew it in 3, but all of those are just old cases with one more dose. In 6 that grew an oxide or a nitride, it grew no metal, but nothing else either. For 7 precursors, its temperatures of decomposition were a mean 219 K from the published ones (42% of the absolute temperature; +162 K with its sign), or 120 K (23%; +40 K) if their carbon can become graphite, against 85 K for guessing their median. Many of the published ones are only upper bounds, and one is disputed. On the old cases, which are no test of the changes, it grew the metal in 19 of the 24 that did (RPBE in 4, and rev-vdW-DF2 in 2 if every adsorbate crowds every other), and wrongly in 3 of the 11 that didn't. It was off by 78 K (16%; +58 K) in 18 lowest reported temperatures of growth, against 47 K for guessing, and by 267 K (50%; +255 K) in 8 of decomposition, or 126 K (24%; +37 K) with graphite, against 86 K. Temperatures outside 50 to 650 °C count as those ends, and without graphite 9 of the 15 precursors didn't decompose below 650 °C. Most of the processes that grew the metal burn the ligands of Ru, Rh or Ir, and none confirms the model's growth from a chloride, or of a silicide or an aluminide. The model also missed our pass mark on published processes for Co, Cu, Ni, Pt, W and four nitrides, with no silicide or aluminide among them. They were listed beforehand, but the model was then changed after runs on closely related cycles, and a few weren't calculated. In rev-vdW-DF2 it grew the metal in 13 of 15 that did (7 if every adsorbate crowds every other, and 4 in RPBE), though two of those were only a Cu precursor's own decomposition. The count stayed at 13 until more of nitrogen's steps were added, which made it 14, but that came after these results had been seen, so the gain is no test. It grew the metal in just 2 of 12 more that had been set aside as poorer tests. It grew a conducting nitride in 2 of 10 that did, and only from 450 °C. Of 28 that gave an oxide, another nitride or nothing, it wrongly grew the conductor in 11 (4 with that crowding), and nothing in 14. With O₂ or O₃ as the only co-reactant, all 12 processes of Co, Cu, Ni and W really gave oxides, but it gave the metal in 7. It was off by a mean 122 K (23% of the absolute temperature; +89 K with its sign) in 11 lowest reported temperatures of growth, most of all on the nitrides, against 79 K for guessing their median. In 11 temperatures of decomposition, many only bounds and none on Cu or Ni, it was off by 264 K (51%; +264 K), or 135 K (26%; +84 K) with graphite, against 66 K. Those figures count as 650 °C the 2 that didn't grow below that, and the 7 that didn't decompose (1 with graphite)."], "members": [{"member": "Ru(C2H5)Cp(CO)2", "note": "With shared crowding, 623 K. The precursor's carbon has no sink in the model's main runs, so any that stays shuts the face, and limits the growth by assumption. A lack of deposition by the precursor alone, or a window's upper end, is therefore no sign that it's stable. In the other limit, if its carbon can also become graphite with no barrier, which may be too easy, the precursor alone first goes on depositing at 375 °C in rev-vdW-DF2. Only bare C atoms and chains become graphite, so any other fragments can jam the face, and delay that by over 100 K.", "rev-vdW-DF2": 648.0, "r²SCAN+rVV10": 673.0, "optB88-vdW": 623.0, "RPBE": 573.0}, {"member": "Ru(C6H6)(chd)", "note": "No temperature can be given in RPBE. Perhaps lower in rev-vdW-DF2, r²SCAN+rVV10 and optB88-vdW. The precursor's carbon has no sink in the model's main runs, so any that stays shuts the face, and limits the growth by assumption. A lack of deposition by the precursor alone, or a window's upper end, is therefore no sign that it's stable. In the other limit, if its carbon can also become graphite with no barrier, which may be too easy, the precursor alone first goes on depositing at 50 °C in rev-vdW-DF2. Only bare C atoms and chains become graphite, so any other fragments can jam the face, and delay that by over 100 K."}, {"member": "Ru(C6H6)(tmm)", "note": "No temperature can be given in RPBE. The precursor's carbon has no sink in the model's main runs, so any that stays shuts the face, and limits the growth by assumption. A lack of deposition by the precursor alone, or a window's upper end, is therefore no sign that it's stable. In the other limit, if its carbon can also become graphite with no barrier, which may be too easy, the precursor alone first goes on depositing at 275 °C in rev-vdW-DF2. Only bare C atoms and chains become graphite, so any other fragments can jam the face, and delay that by over 100 K.", "rev-vdW-DF2": 548.0, "r²SCAN+rVV10": 523.0, "optB88-vdW": 548.0}, {"member": "Ru(CH2CHCH2)2(cod)", "note": "No temperature can be given in RPBE. The precursor's carbon has no sink in the model's main runs, so any that stays shuts the face, and limits the growth by assumption. A lack of deposition by the precursor alone, or a window's upper end, is therefore no sign that it's stable. In the other limit, if its carbon can also become graphite with no barrier, which may be too easy, the precursor alone first goes on depositing at 350 °C in rev-vdW-DF2. Only bare C atoms and chains become graphite, so any other fragments can jam the face, and delay that by over 100 K.", "rev-vdW-DF2": 623.0, "r²SCAN+rVV10": 648.0, "optB88-vdW": 598.0}, {"member": "Ru(CH2CHCHCH2)(CO)3", "note": "As the precursor lands, a ligand already lets go of much of its hold on the metal, so its binding includes that, and its first barriers aren't those of the whole molecule. Whether a search finds such a form is partly chance, and can make similar precursors' binding differ by over 2 eV. The precursor's carbon has no sink in the model's main runs, so any that stays shuts the face, and limits the growth by assumption. A lack of deposition by the precursor alone, or a window's upper end, is therefore no sign that it's stable. In the other limit, if its carbon can also become graphite with no barrier, which may be too easy, the precursor alone first goes on depositing at 250 °C in rev-vdW-DF2. Only bare C atoms and chains become graphite, so any other fragments can jam the face, and delay that by over 100 K.", "rev-vdW-DF2": 523.0, "r²SCAN+rVV10": 523.0, "optB88-vdW": 523.0, "RPBE": 448.0}, {"member": "Ru(CH2CHCHCH2)(PhEt)", "note": "As the precursor lands, a ligand already lets go of much of its hold on the metal, so its binding includes that, and its first barriers aren't those of the whole molecule. Whether a search finds such a form is partly chance, and can make similar precursors' binding differ by over 2 eV. The precursor's carbon has no sink in the model's main runs, so any that stays shuts the face, and limits the growth by assumption. A lack of deposition by the precursor alone, or a window's upper end, is therefore no sign that it's stable. In the other limit, if its carbon can also become graphite with no barrier, which may be too easy, the precursor alone first goes on depositing at 200 °C in rev-vdW-DF2. Only bare C atoms and chains become graphite, so any other fragments can jam the face, and delay that by over 100 K.", "rev-vdW-DF2": 473.0, "r²SCAN+rVV10": 498.0, "optB88-vdW": 523.0, "RPBE": 448.0}, {"member": "Ru(CH3)Cp(CO)2", "note": "With shared crowding, 648 K. The precursor's carbon has no sink in the model's main runs, so any that stays shuts the face, and limits the growth by assumption. A lack of deposition by the precursor alone, or a window's upper end, is therefore no sign that it's stable. In the other limit, if its carbon can also become graphite with no barrier, which may be too easy, the precursor alone first goes on depositing at 400 °C in rev-vdW-DF2. Only bare C atoms and chains become graphite, so any other fragments can jam the face, and delay that by over 100 K.", "rev-vdW-DF2": 673.0, "r²SCAN+rVV10": 723.0, "optB88-vdW": 673.0, "RPBE": 573.0}, {"member": "Ru(CO)5", "note": "Perhaps lower in optB88-vdW and RPBE. The precursor's carbon has no sink in the model's main runs, so any that stays shuts the face, and limits the growth by assumption. A lack of deposition by the precursor alone, or a window's upper end, is therefore no sign that it's stable. In the other limit, if its carbon can also become graphite with no barrier, which may be too easy, the precursor alone first goes on depositing at 75 °C in rev-vdW-DF2. Only bare C atoms and chains become graphite, so any other fragments can jam the face, and delay that by over 100 K.", "rev-vdW-DF2": 348.0, "r²SCAN+rVV10": 398.0}, {"member": "Ru(EtCp)(dmpd)", "note": "No temperature can be given in RPBE. The precursor's carbon has no sink in the model's main runs, so any that stays shuts the face, and limits the growth by assumption. A lack of deposition by the precursor alone, or a window's upper end, is therefore no sign that it's stable. In the other limit, if its carbon can also become graphite with no barrier, which may be too easy, the precursor alone first goes on depositing at 250 °C in rev-vdW-DF2. Only bare C atoms and chains become graphite, so any other fragments can jam the face, and delay that by over 100 K.", "rev-vdW-DF2": 523.0, "r²SCAN+rVV10": 548.0, "optB88-vdW": 523.0}, {"member": "Ru(EtCp)2", "note": "No temperature can be given in RPBE. With shared crowding, 548 K. The precursor's carbon has no sink in the model's main runs, so any that stays shuts the face, and limits the growth by assumption. A lack of deposition by the precursor alone, or a window's upper end, is therefore no sign that it's stable. In the other limit, if its carbon can also become graphite with no barrier, which may be too easy, the precursor alone first goes on depositing at 250 °C in rev-vdW-DF2. Only bare C atoms and chains become graphite, so any other fragments can jam the face, and delay that by over 100 K.", "rev-vdW-DF2": 523.0, "r²SCAN+rVV10": 523.0, "optB88-vdW": 523.0}, {"member": "Ru(Me-amd)2(CO)2", "note": "No temperature can be given in RPBE. As the precursor lands, a ligand already lets go of much of its hold on the metal, so its binding includes that, and its first barriers aren't those of the whole molecule. Whether a search finds such a form is partly chance, and can make similar precursors' binding differ by over 2 eV. The precursor's carbon has no sink in the model's main runs, so any that stays shuts the face, and limits the growth by assumption. A lack of deposition by the precursor alone, or a window's upper end, is therefore no sign that it's stable. In the other limit, if its carbon can also become graphite with no barrier, which may be too easy, the precursor alone first goes on depositing at 175 °C in rev-vdW-DF2. Only bare C atoms and chains become graphite, so any other fragments can jam the face, and delay that by over 100 K.", "rev-vdW-DF2": 448.0, "r²SCAN+rVV10": 473.0, "optB88-vdW": 448.0}, {"member": "Ru(MeCp)2", "note": "No temperature can be given in RPBE. The precursor's carbon has no sink in the model's main runs, so any that stays shuts the face, and limits the growth by assumption. A lack of deposition by the precursor alone, or a window's upper end, is therefore no sign that it's stable. In the other limit, if its carbon can also become graphite with no barrier, which may be too easy, the precursor alone first goes on depositing at 375 °C in rev-vdW-DF2. Only bare C atoms and chains become graphite, so any other fragments can jam the face, and delay that by over 100 K.", "rev-vdW-DF2": 648.0, "r²SCAN+rVV10": 698.0, "optB88-vdW": 648.0}, {"member": "Ru(PhEt)(chd)", "note": "No temperature can be given in RPBE. With shared crowding, 523 K. The precursor's carbon has no sink in the model's main runs, so any that stays shuts the face, and limits the growth by assumption. A lack of deposition by the precursor alone, or a window's upper end, is therefore no sign that it's stable. In the other limit, if its carbon can also become graphite with no barrier, which may be too easy, the precursor alone first goes on depositing at 225 °C in rev-vdW-DF2. Only bare C atoms and chains become graphite, so any other fragments can jam the face, and delay that by over 100 K.", "rev-vdW-DF2": 498.0, "r²SCAN+rVV10": 548.0, "optB88-vdW": 498.0}, {"member": "Ru(acac)2(CO)2", "note": "No temperature can be given in RPBE. The precursor's carbon has no sink in the model's main runs, so any that stays shuts the face, and limits the growth by assumption. A lack of deposition by the precursor alone, or a window's upper end, is therefore no sign that it's stable. In the other limit, if its carbon can also become graphite with no barrier, which may be too easy, the precursor alone first goes on depositing at 175 °C in rev-vdW-DF2. Only bare C atoms and chains become graphite, so any other fragments can jam the face, and delay that by over 100 K.", "rev-vdW-DF2": 448.0, "r²SCAN+rVV10": 473.0, "optB88-vdW": 423.0}, {"member": "Ru(acac)3", "note": "No temperature can be given in RPBE. The precursor's carbon has no sink in the model's main runs, so any that stays shuts the face, and limits the growth by assumption. A lack of deposition by the precursor alone, or a window's upper end, is therefore no sign that it's stable. In the other limit, if its carbon can also become graphite with no barrier, which may be too easy, the precursor alone first goes on depositing at 175 °C in rev-vdW-DF2. Only bare C atoms and chains become graphite, so any other fragments can jam the face, and delay that by over 100 K.", "rev-vdW-DF2": 448.0, "r²SCAN+rVV10": 498.0, "optB88-vdW": 448.0}, {"member": "Ru(chd)(CO)3", "note": "The precursor's carbon has no sink in the model's main runs, so any that stays shuts the face, and limits the growth by assumption. A lack of deposition by the precursor alone, or a window's upper end, is therefore no sign that it's stable. In the other limit, if its carbon can also become graphite with no barrier, which may be too easy, the precursor alone first goes on depositing at 100 °C in rev-vdW-DF2. Only bare C atoms and chains become graphite, so any other fragments can jam the face, and delay that by over 100 K.", "optB88-vdW": 348.0}, {"member": "Ru(cod)(CO)3", "note": "The precursor's carbon has no sink in the model's main runs, so any that stays shuts the face, and limits the growth by assumption. A lack of deposition by the precursor alone, or a window's upper end, is therefore no sign that it's stable. In the other limit, if its carbon can also become graphite with no barrier, which may be too easy, the precursor alone first goes on depositing at 325 °C in rev-vdW-DF2. Only bare C atoms and chains become graphite, so any other fragments can jam the face, and delay that by over 100 K.", "rev-vdW-DF2": 598.0, "r²SCAN+rVV10": 623.0, "optB88-vdW": 673.0, "RPBE": 698.0}, {"member": "Ru(cymene)(chd)", "note": "No temperature can be given in RPBE. The precursor's carbon has no sink in the model's main runs, so any that stays shuts the face, and limits the growth by assumption. A lack of deposition by the precursor alone, or a window's upper end, is therefore no sign that it's stable. In the other limit, if its carbon can also become graphite with no barrier, which may be too easy, the precursor alone first goes on depositing at 250 °C in rev-vdW-DF2. Only bare C atoms and chains become graphite, so any other fragments can jam the face, and delay that by over 100 K.", "rev-vdW-DF2": 523.0, "r²SCAN+rVV10": 573.0, "optB88-vdW": 498.0}, {"member": "Ru(cymene)(tmm)", "note": "No temperature can be given in RPBE. The precursor's carbon has no sink in the model's main runs, so any that stays shuts the face, and limits the growth by assumption. A lack of deposition by the precursor alone, or a window's upper end, is therefore no sign that it's stable. In the other limit, if its carbon can also become graphite with no barrier, which may be too easy, the precursor alone first goes on depositing at 250 °C in rev-vdW-DF2. Only bare C atoms and chains become graphite, so any other fragments can jam the face, and delay that by over 100 K.", "rev-vdW-DF2": 523.0, "r²SCAN+rVV10": 573.0, "optB88-vdW": 523.0}, {"member": "Ru(dmbd)(CO)3", "note": "With shared crowding, 573 K. The precursor's carbon has no sink in the model's main runs, so any that stays shuts the face, and limits the growth by assumption. A lack of deposition by the precursor alone, or a window's upper end, is therefore no sign that it's stable. In the other limit, if its carbon can also become graphite with no barrier, which may be too easy, the precursor alone first goes on depositing at 275 °C in rev-vdW-DF2. Only bare C atoms and chains become graphite, so any other fragments can jam the face, and delay that by over 100 K.", "rev-vdW-DF2": 548.0, "r²SCAN+rVV10": 548.0, "optB88-vdW": 548.0, "RPBE": 473.0}, {"member": "Ru(dmpd)2", "note": "No temperature can be given in RPBE. The precursor's carbon has no sink in the model's main runs, so any that stays shuts the face, and limits the growth by assumption. A lack of deposition by the precursor alone, or a window's upper end, is therefore no sign that it's stable. In the other limit, if its carbon can also become graphite with no barrier, which may be too easy, the precursor alone first goes on depositing at 200 °C in rev-vdW-DF2. Only bare C atoms and chains become graphite, so any other fragments can jam the face, and delay that by over 100 K.", "rev-vdW-DF2": 473.0, "r²SCAN+rVV10": 498.0, "optB88-vdW": 473.0}, {"member": "Ru(hfac)2(CO)2", "note": "No temperature can be given in rev-vdW-DF2, r²SCAN+rVV10, optB88-vdW and RPBE. The precursor's carbon has no sink in the model's main runs, so any that stays shuts the face, and limits the growth by assumption. A lack of deposition by the precursor alone, or a window's upper end, is therefore no sign that it's stable. In the other limit, if its carbon can also become graphite with no barrier, which may be too easy, the precursor alone still stops up to 650 °C in rev-vdW-DF2. Other residues, or fragments that don't reach bare C, can still shut the face, so that is no sign of stability either."}, {"member": "Ru(tmm)(CO)3", "note": "The precursor's carbon has no sink in the model's main runs, so any that stays shuts the face, and limits the growth by assumption. A lack of deposition by the precursor alone, or a window's upper end, is therefore no sign that it's stable. In the other limit, if its carbon can also become graphite with no barrier, which may be too easy, the precursor alone first goes on depositing at 300 °C in rev-vdW-DF2. Only bare C atoms and chains become graphite, so any other fragments can jam the face, and delay that by over 100 K.", "rev-vdW-DF2": 573.0, "r²SCAN+rVV10": 598.0, "optB88-vdW": 573.0, "RPBE": 473.0}, {"member": "Ru3(CO)12", "note": "Perhaps lower in RPBE. The precursor's carbon has no sink in the model's main runs, so any that stays shuts the face, and limits the growth by assumption. A lack of deposition by the precursor alone, or a window's upper end, is therefore no sign that it's stable. In the other limit, if its carbon can also become graphite with no barrier, which may be too easy, the precursor alone first goes on depositing at 100 °C in rev-vdW-DF2. Only bare C atoms and chains become graphite, so any other fragments can jam the face, and delay that by over 100 K.", "r²SCAN+rVV10": 398.0, "optB88-vdW": 348.0}, {"member": "RuCp2", "note": "No temperature can be given in RPBE. With shared crowding, 623 K. The precursor's carbon has no sink in the model's main runs, so any that stays shuts the face, and limits the growth by assumption. A lack of deposition by the precursor alone, or a window's upper end, is therefore no sign that it's stable. In the other limit, if its carbon can also become graphite with no barrier, which may be too easy, the precursor alone first goes on depositing at 375 °C in rev-vdW-DF2. Only bare C atoms and chains become graphite, so any other fragments can jam the face, and delay that by over 100 K.", "rev-vdW-DF2": 648.0, "r²SCAN+rVV10": 673.0, "optB88-vdW": 623.0}, {"member": "[RuCl2(CO)3]2", "note": "The precursor's carbon has no sink in the model's main runs, so any that stays shuts the face, and limits the growth by assumption. A lack of deposition by the precursor alone, or a window's upper end, is therefore no sign that it's stable. In the other limit, if its carbon can also become graphite with no barrier, which may be too easy, the precursor alone first goes on depositing at 300 °C in rev-vdW-DF2. Only bare C atoms and chains become graphite, so any other fragments can jam the face, and delay that by over 100 K. RuCl3 (which is assumed to be as volatile as RuI3) leaves as fast as its vapour pressure in the model allows at 425 to 475 °C in rev-vdW-DF2; 375 to 550 °C in r²SCAN+rVV10; 425 to 525 °C in optB88-vdW. That rate is an upper bound, and the pressure can be several powers of ten off, so any etching, onset or end of growth there is unsure.", "rev-vdW-DF2": 573.0, "r²SCAN+rVV10": 623.0, "optB88-vdW": 598.0, "RPBE": 623.0}]}, {"quantity": "the width of the film's window of self-limited growth up to 400 °C, in K (25 for each temperature in it)", "methods_and_checks": ["Our own mean-field simulations of thermal ALD on one face of the film, every 25 °C from 50 to 650 °C, with rate constants from plane-wave DFT: rev-vdW-DF2's structures and vibrations, and each functional's single points. Doses are 10 Pa of the precursor for 2 s and 100 Pa of each co-reactant for 10 s. optB88-vdW is close kin to rev-vdW-DF2, and RPBE has no dispersion, which can give a molecule a false barrier to landing. The model has only the film's own surface and buries free carbon only where a quantity says so, so it can miss the decomposition that ends a real window. It assumes that by-products never return, so that an uphill cycle can run, that a dose of Si or B limits itself, and that just one layer of a compound film can react in a cycle, and mixes freely. It also assumes that H and a co-reactant's own species don't crowd the precursor's, though in DFT's layers they do. Many windows rest on that, so a note gives rev-vdW-DF2's value with shared crowding where it differs. Each cycle has its own list of steps, whose choice can change a carbon-bearing precursor's growth hundreds of times, and decide whether there is any. A full layer can jam, since a step's products need their whole size in it, which can give a false lack of growth. Growth can be very sensitive to those sizes: making one residue 7% smaller cut one cycle's a hundredfold, and giving fragments that differ only in H their own sizes, in place of one, moved some onsets by over 200 K, in several functionals alike. Growth counts as the film's where it's near its composition, the precursor doesn't go on depositing with its residues, and no one foreign solid stays favoured, with over one atom a nm² of its foreign elements on the face, through all the doses (in unlimited growth, the precursor's) of the last cycle, or of most of the last ones where they swing. One usually is after some dose, so a real film may be impure. Growth doesn't count as self-limited where a longer dose of the precursor, or of a co-reactant with Al or Zn, was found to raise the deposit steeply, to several layers. All four functionals put every checked deposition from a halide, a carbonyl or RuO4 too far uphill, by about half of its enthalpy's mean size, so a lack of growth, or etching, may be false even where they agree. This model missed our pass mark against published processes (70% of each outcome right, and temperatures within 50 K, better than guessing their median and 75% in order). So did an earlier version, whose cases guided its changes. It ran at its own doses, on flat faces, and is fitted to no case, but wasn't built blind to any. Growth counted, self-limited or not, at any temperature that the paper tried, unless one foreign solid stayed favoured. The figures are rev-vdW-DF2's. Its new cases are too few for a pass. Of 6 processes that grew the metal, it grew it in 3, but all of those are just old cases with one more dose. In 6 that grew an oxide or a nitride, it grew no metal, but nothing else either. For 7 precursors, its temperatures of decomposition were a mean 219 K from the published ones (42% of the absolute temperature; +162 K with its sign), or 120 K (23%; +40 K) if their carbon can become graphite, against 85 K for guessing their median. Many of the published ones are only upper bounds, and one is disputed. On the old cases, which are no test of the changes, it grew the metal in 19 of the 24 that did (RPBE in 4, and rev-vdW-DF2 in 2 if every adsorbate crowds every other), and wrongly in 3 of the 11 that didn't. It was off by 78 K (16%; +58 K) in 18 lowest reported temperatures of growth, against 47 K for guessing, and by 267 K (50%; +255 K) in 8 of decomposition, or 126 K (24%; +37 K) with graphite, against 86 K. Temperatures outside 50 to 650 °C count as those ends, and without graphite 9 of the 15 precursors didn't decompose below 650 °C. Most of the processes that grew the metal burn the ligands of Ru, Rh or Ir, and none confirms the model's growth from a chloride, or of a silicide or an aluminide. The model also missed our pass mark on published processes for Co, Cu, Ni, Pt, W and four nitrides, with no silicide or aluminide among them. They were listed beforehand, but the model was then changed after runs on closely related cycles, and a few weren't calculated. In rev-vdW-DF2 it grew the metal in 13 of 15 that did (7 if every adsorbate crowds every other, and 4 in RPBE), though two of those were only a Cu precursor's own decomposition. The count stayed at 13 until more of nitrogen's steps were added, which made it 14, but that came after these results had been seen, so the gain is no test. It grew the metal in just 2 of 12 more that had been set aside as poorer tests. It grew a conducting nitride in 2 of 10 that did, and only from 450 °C. Of 28 that gave an oxide, another nitride or nothing, it wrongly grew the conductor in 11 (4 with that crowding), and nothing in 14. With O₂ or O₃ as the only co-reactant, all 12 processes of Co, Cu, Ni and W really gave oxides, but it gave the metal in 7. It was off by a mean 122 K (23% of the absolute temperature; +89 K with its sign) in 11 lowest reported temperatures of growth, most of all on the nitrides, against 79 K for guessing their median. In 11 temperatures of decomposition, many only bounds and none on Cu or Ni, it was off by 264 K (51%; +264 K), or 135 K (26%; +84 K) with graphite, against 66 K. Those figures count as 650 °C the 2 that didn't grow below that, and the 7 that didn't decompose (1 with graphite)."], "members": [{"member": "Ru(C2H5)Cp(CO)2", "note": "The precursor's carbon has no sink in the model's main runs, so any that stays shuts the face, and limits the growth by assumption. A lack of deposition by the precursor alone, or a window's upper end, is therefore no sign that it's stable. In the other limit, if its carbon can also become graphite with no barrier, which may be too easy, the precursor alone first goes on depositing at 375 °C in rev-vdW-DF2. Only bare C atoms and chains become graphite, so any other fragments can jam the face, and delay that by over 100 K.", "rev-vdW-DF2": 0.0, "r²SCAN+rVV10": 0.0, "optB88-vdW": 0.0, "RPBE": 0.0}, {"member": "Ru(C6H6)(chd)", "note": "The precursor's carbon has no sink in the model's main runs, so any that stays shuts the face, and limits the growth by assumption. A lack of deposition by the precursor alone, or a window's upper end, is therefore no sign that it's stable. In the other limit, if its carbon can also become graphite with no barrier, which may be too easy, the precursor alone first goes on depositing at 50 °C in rev-vdW-DF2. Only bare C atoms and chains become graphite, so any other fragments can jam the face, and delay that by over 100 K. Growth counts as self-limited at 175 °C in r²SCAN+rVV10, though it's unlimited at a lower temperature. Only thresholds tell the two apart, so it may still rise in step with the dose. ", "rev-vdW-DF2": 0.0, "r²SCAN+rVV10": 0.0, "optB88-vdW": 0.0, "RPBE": 0.0}, {"member": "Ru(C6H6)(tmm)", "note": "The precursor's carbon has no sink in the model's main runs, so any that stays shuts the face, and limits the growth by assumption. A lack of deposition by the precursor alone, or a window's upper end, is therefore no sign that it's stable. In the other limit, if its carbon can also become graphite with no barrier, which may be too easy, the precursor alone first goes on depositing at 275 °C in rev-vdW-DF2. Only bare C atoms and chains become graphite, so any other fragments can jam the face, and delay that by over 100 K.", "rev-vdW-DF2": 0.0, "r²SCAN+rVV10": 0.0, "optB88-vdW": 0.0, "RPBE": 0.0}, {"member": "Ru(CH2CHCH2)2(cod)", "note": "The precursor's carbon has no sink in the model's main runs, so any that stays shuts the face, and limits the growth by assumption. A lack of deposition by the precursor alone, or a window's upper end, is therefore no sign that it's stable. In the other limit, if its carbon can also become graphite with no barrier, which may be too easy, the precursor alone first goes on depositing at 350 °C in rev-vdW-DF2. Only bare C atoms and chains become graphite, so any other fragments can jam the face, and delay that by over 100 K.", "rev-vdW-DF2": 0.0, "r²SCAN+rVV10": 0.0, "optB88-vdW": 0.0, "RPBE": 0.0}, {"member": "Ru(CH2CHCHCH2)(CO)3", "note": "As the precursor lands, a ligand already lets go of much of its hold on the metal, so its binding includes that, and its first barriers aren't those of the whole molecule. Whether a search finds such a form is partly chance, and can make similar precursors' binding differ by over 2 eV. The precursor's carbon has no sink in the model's main runs, so any that stays shuts the face, and limits the growth by assumption. A lack of deposition by the precursor alone, or a window's upper end, is therefore no sign that it's stable. In the other limit, if its carbon can also become graphite with no barrier, which may be too easy, the precursor alone first goes on depositing at 250 °C in rev-vdW-DF2. Only bare C atoms and chains become graphite, so any other fragments can jam the face, and delay that by over 100 K.", "rev-vdW-DF2": 0.0, "r²SCAN+rVV10": 0.0, "optB88-vdW": 0.0, "RPBE": 0.0}, {"member": "Ru(CH2CHCHCH2)(PhEt)", "note": "As the precursor lands, a ligand already lets go of much of its hold on the metal, so its binding includes that, and its first barriers aren't those of the whole molecule. Whether a search finds such a form is partly chance, and can make similar precursors' binding differ by over 2 eV. The precursor's carbon has no sink in the model's main runs, so any that stays shuts the face, and limits the growth by assumption. A lack of deposition by the precursor alone, or a window's upper end, is therefore no sign that it's stable. In the other limit, if its carbon can also become graphite with no barrier, which may be too easy, the precursor alone first goes on depositing at 200 °C in rev-vdW-DF2. Only bare C atoms and chains become graphite, so any other fragments can jam the face, and delay that by over 100 K.", "rev-vdW-DF2": 0.0, "r²SCAN+rVV10": 0.0, "optB88-vdW": 0.0, "RPBE": 0.0}, {"member": "Ru(CH3)Cp(CO)2", "note": "The precursor's carbon has no sink in the model's main runs, so any that stays shuts the face, and limits the growth by assumption. A lack of deposition by the precursor alone, or a window's upper end, is therefore no sign that it's stable. In the other limit, if its carbon can also become graphite with no barrier, which may be too easy, the precursor alone first goes on depositing at 400 °C in rev-vdW-DF2. Only bare C atoms and chains become graphite, so any other fragments can jam the face, and delay that by over 100 K.", "rev-vdW-DF2": 0.0, "r²SCAN+rVV10": 0.0, "optB88-vdW": 0.0, "RPBE": 0.0}, {"member": "Ru(CO)5", "note": "The precursor's carbon has no sink in the model's main runs, so any that stays shuts the face, and limits the growth by assumption. A lack of deposition by the precursor alone, or a window's upper end, is therefore no sign that it's stable. In the other limit, if its carbon can also become graphite with no barrier, which may be too easy, the precursor alone first goes on depositing at 75 °C in rev-vdW-DF2. Only bare C atoms and chains become graphite, so any other fragments can jam the face, and delay that by over 100 K.", "rev-vdW-DF2": 0.0, "r²SCAN+rVV10": 0.0, "optB88-vdW": 0.0, "RPBE": 0.0}, {"member": "Ru(EtCp)(dmpd)", "note": "The precursor's carbon has no sink in the model's main runs, so any that stays shuts the face, and limits the growth by assumption. A lack of deposition by the precursor alone, or a window's upper end, is therefore no sign that it's stable. In the other limit, if its carbon can also become graphite with no barrier, which may be too easy, the precursor alone first goes on depositing at 250 °C in rev-vdW-DF2. Only bare C atoms and chains become graphite, so any other fragments can jam the face, and delay that by over 100 K.", "rev-vdW-DF2": 0.0, "r²SCAN+rVV10": 0.0, "optB88-vdW": 0.0, "RPBE": 0.0}, {"member": "Ru(EtCp)2", "note": "The precursor's carbon has no sink in the model's main runs, so any that stays shuts the face, and limits the growth by assumption. A lack of deposition by the precursor alone, or a window's upper end, is therefore no sign that it's stable. In the other limit, if its carbon can also become graphite with no barrier, which may be too easy, the precursor alone first goes on depositing at 250 °C in rev-vdW-DF2. Only bare C atoms and chains become graphite, so any other fragments can jam the face, and delay that by over 100 K.", "rev-vdW-DF2": 0.0, "r²SCAN+rVV10": 0.0, "optB88-vdW": 0.0, "RPBE": 0.0}, {"member": "Ru(Me-amd)2(CO)2", "note": "As the precursor lands, a ligand already lets go of much of its hold on the metal, so its binding includes that, and its first barriers aren't those of the whole molecule. Whether a search finds such a form is partly chance, and can make similar precursors' binding differ by over 2 eV. The precursor's carbon has no sink in the model's main runs, so any that stays shuts the face, and limits the growth by assumption. A lack of deposition by the precursor alone, or a window's upper end, is therefore no sign that it's stable. In the other limit, if its carbon can also become graphite with no barrier, which may be too easy, the precursor alone first goes on depositing at 175 °C in rev-vdW-DF2. Only bare C atoms and chains become graphite, so any other fragments can jam the face, and delay that by over 100 K.", "rev-vdW-DF2": 0.0, "r²SCAN+rVV10": 0.0, "optB88-vdW": 0.0, "RPBE": 0.0}, {"member": "Ru(MeCp)2", "note": "The precursor's carbon has no sink in the model's main runs, so any that stays shuts the face, and limits the growth by assumption. A lack of deposition by the precursor alone, or a window's upper end, is therefore no sign that it's stable. In the other limit, if its carbon can also become graphite with no barrier, which may be too easy, the precursor alone first goes on depositing at 375 °C in rev-vdW-DF2. Only bare C atoms and chains become graphite, so any other fragments can jam the face, and delay that by over 100 K.", "rev-vdW-DF2": 0.0, "r²SCAN+rVV10": 0.0, "optB88-vdW": 0.0, "RPBE": 0.0}, {"member": "Ru(PF3)5", "rev-vdW-DF2": 0.0, "r²SCAN+rVV10": 0.0, "optB88-vdW": 0.0, "RPBE": 0.0}, {"member": "Ru(PhEt)(chd)", "note": "The precursor's carbon has no sink in the model's main runs, so any that stays shuts the face, and limits the growth by assumption. A lack of deposition by the precursor alone, or a window's upper end, is therefore no sign that it's stable. In the other limit, if its carbon can also become graphite with no barrier, which may be too easy, the precursor alone first goes on depositing at 225 °C in rev-vdW-DF2. Only bare C atoms and chains become graphite, so any other fragments can jam the face, and delay that by over 100 K.", "rev-vdW-DF2": 0.0, "r²SCAN+rVV10": 0.0, "optB88-vdW": 0.0, "RPBE": 0.0}, {"member": "Ru(acac)2(CO)2", "note": "The precursor's carbon has no sink in the model's main runs, so any that stays shuts the face, and limits the growth by assumption. A lack of deposition by the precursor alone, or a window's upper end, is therefore no sign that it's stable. In the other limit, if its carbon can also become graphite with no barrier, which may be too easy, the precursor alone first goes on depositing at 175 °C in rev-vdW-DF2. Only bare C atoms and chains become graphite, so any other fragments can jam the face, and delay that by over 100 K.", "rev-vdW-DF2": 0.0, "r²SCAN+rVV10": 0.0, "optB88-vdW": 0.0, "RPBE": 0.0}, {"member": "Ru(acac)3", "note": "The precursor's carbon has no sink in the model's main runs, so any that stays shuts the face, and limits the growth by assumption. A lack of deposition by the precursor alone, or a window's upper end, is therefore no sign that it's stable. In the other limit, if its carbon can also become graphite with no barrier, which may be too easy, the precursor alone first goes on depositing at 175 °C in rev-vdW-DF2. Only bare C atoms and chains become graphite, so any other fragments can jam the face, and delay that by over 100 K.", "rev-vdW-DF2": 0.0, "r²SCAN+rVV10": 0.0, "optB88-vdW": 0.0, "RPBE": 0.0}, {"member": "Ru(chd)(CO)3", "note": "The precursor's carbon has no sink in the model's main runs, so any that stays shuts the face, and limits the growth by assumption. A lack of deposition by the precursor alone, or a window's upper end, is therefore no sign that it's stable. In the other limit, if its carbon can also become graphite with no barrier, which may be too easy, the precursor alone first goes on depositing at 100 °C in rev-vdW-DF2. Only bare C atoms and chains become graphite, so any other fragments can jam the face, and delay that by over 100 K. Growth counts as self-limited at 650 °C in RPBE, though it's unlimited at a lower temperature. Only thresholds tell the two apart, so it may still rise in step with the dose. ", "rev-vdW-DF2": 0.0, "r²SCAN+rVV10": 0.0, "optB88-vdW": 0.0, "RPBE": 0.0}, {"member": "Ru(cod)(CO)3", "note": "The precursor's carbon has no sink in the model's main runs, so any that stays shuts the face, and limits the growth by assumption. A lack of deposition by the precursor alone, or a window's upper end, is therefore no sign that it's stable. In the other limit, if its carbon can also become graphite with no barrier, which may be too easy, the precursor alone first goes on depositing at 325 °C in rev-vdW-DF2. Only bare C atoms and chains become graphite, so any other fragments can jam the face, and delay that by over 100 K.", "rev-vdW-DF2": 0.0, "r²SCAN+rVV10": 0.0, "optB88-vdW": 0.0, "RPBE": 0.0}, {"member": "Ru(cymene)(chd)", "note": "The precursor's carbon has no sink in the model's main runs, so any that stays shuts the face, and limits the growth by assumption. A lack of deposition by the precursor alone, or a window's upper end, is therefore no sign that it's stable. In the other limit, if its carbon can also become graphite with no barrier, which may be too easy, the precursor alone first goes on depositing at 250 °C in rev-vdW-DF2. Only bare C atoms and chains become graphite, so any other fragments can jam the face, and delay that by over 100 K.", "rev-vdW-DF2": 0.0, "r²SCAN+rVV10": 0.0, "optB88-vdW": 0.0, "RPBE": 0.0}, {"member": "Ru(cymene)(tmm)", "note": "The precursor's carbon has no sink in the model's main runs, so any that stays shuts the face, and limits the growth by assumption. A lack of deposition by the precursor alone, or a window's upper end, is therefore no sign that it's stable. In the other limit, if its carbon can also become graphite with no barrier, which may be too easy, the precursor alone first goes on depositing at 250 °C in rev-vdW-DF2. Only bare C atoms and chains become graphite, so any other fragments can jam the face, and delay that by over 100 K.", "rev-vdW-DF2": 0.0, "r²SCAN+rVV10": 0.0, "optB88-vdW": 0.0, "RPBE": 0.0}, {"member": "Ru(dmbd)(CO)3", "note": "The precursor's carbon has no sink in the model's main runs, so any that stays shuts the face, and limits the growth by assumption. A lack of deposition by the precursor alone, or a window's upper end, is therefore no sign that it's stable. In the other limit, if its carbon can also become graphite with no barrier, which may be too easy, the precursor alone first goes on depositing at 275 °C in rev-vdW-DF2. Only bare C atoms and chains become graphite, so any other fragments can jam the face, and delay that by over 100 K. Growth counts as self-limited at 650 °C in rev-vdW-DF2, though it's unlimited at a lower temperature. Only thresholds tell the two apart, so it may still rise in step with the dose.", "rev-vdW-DF2": 0.0, "r²SCAN+rVV10": 0.0, "optB88-vdW": 0.0, "RPBE": 0.0}, {"member": "Ru(dmpd)2", "note": "The precursor's carbon has no sink in the model's main runs, so any that stays shuts the face, and limits the growth by assumption. A lack of deposition by the precursor alone, or a window's upper end, is therefore no sign that it's stable. In the other limit, if its carbon can also become graphite with no barrier, which may be too easy, the precursor alone first goes on depositing at 200 °C in rev-vdW-DF2. Only bare C atoms and chains become graphite, so any other fragments can jam the face, and delay that by over 100 K.", "rev-vdW-DF2": 0.0, "r²SCAN+rVV10": 0.0, "optB88-vdW": 0.0, "RPBE": 0.0}, {"member": "Ru(hfac)2(CO)2", "note": "The precursor's carbon has no sink in the model's main runs, so any that stays shuts the face, and limits the growth by assumption. A lack of deposition by the precursor alone, or a window's upper end, is therefore no sign that it's stable. In the other limit, if its carbon can also become graphite with no barrier, which may be too easy, the precursor alone still stops up to 650 °C in rev-vdW-DF2. Other residues, or fragments that don't reach bare C, can still shut the face, so that is no sign of stability either.", "rev-vdW-DF2": 0.0, "r²SCAN+rVV10": 0.0, "optB88-vdW": 0.0, "RPBE": 0.0}, {"member": "Ru(tmm)(CO)3", "note": "The precursor's carbon has no sink in the model's main runs, so any that stays shuts the face, and limits the growth by assumption. A lack of deposition by the precursor alone, or a window's upper end, is therefore no sign that it's stable. In the other limit, if its carbon can also become graphite with no barrier, which may be too easy, the precursor alone first goes on depositing at 300 °C in rev-vdW-DF2. Only bare C atoms and chains become graphite, so any other fragments can jam the face, and delay that by over 100 K.", "rev-vdW-DF2": 0.0, "r²SCAN+rVV10": 0.0, "optB88-vdW": 0.0, "RPBE": 0.0}, {"member": "Ru3(CO)12", "note": "The precursor's carbon has no sink in the model's main runs, so any that stays shuts the face, and limits the growth by assumption. A lack of deposition by the precursor alone, or a window's upper end, is therefore no sign that it's stable. In the other limit, if its carbon can also become graphite with no barrier, which may be too easy, the precursor alone first goes on depositing at 100 °C in rev-vdW-DF2. Only bare C atoms and chains become graphite, so any other fragments can jam the face, and delay that by over 100 K.", "rev-vdW-DF2": 0.0, "r²SCAN+rVV10": 0.0, "optB88-vdW": 0.0, "RPBE": 0.0}, {"member": "RuCl4", "note": "RuCl3 (which is assumed to be as volatile as RuI3) leaves as fast as its vapour pressure in the model allows at 400 to 600 °C in rev-vdW-DF2; 350 to 600 °C in r²SCAN+rVV10; 425 to 625 °C in optB88-vdW. That rate is an upper bound, and the pressure can be several powers of ten off, so any etching, onset or end of growth there is unsure. Each functional takes free RuCl4 at its own lowest spin, with 0 unpaired electrons in rev-vdW-DF2, but 4 in r²SCAN+rVV10. On the face they all began from rev-vdW-DF2's spin, so one that favours another may bind it too weakly, by up to several tenths of an eV.", "rev-vdW-DF2": 0.0, "r²SCAN+rVV10": 0.0, "optB88-vdW": 0.0, "RPBE": 0.0}, {"member": "RuCp2", "note": "The precursor's carbon has no sink in the model's main runs, so any that stays shuts the face, and limits the growth by assumption. A lack of deposition by the precursor alone, or a window's upper end, is therefore no sign that it's stable. In the other limit, if its carbon can also become graphite with no barrier, which may be too easy, the precursor alone first goes on depositing at 375 °C in rev-vdW-DF2. Only bare C atoms and chains become graphite, so any other fragments can jam the face, and delay that by over 100 K.", "rev-vdW-DF2": 0.0, "r²SCAN+rVV10": 0.0, "optB88-vdW": 0.0, "RPBE": 0.0}, {"member": "RuF5", "note": "With shared crowding, 50 K. At 175 °C rev-vdW-DF2 favours solid C after CH3OH, by 0.43 eV an atom. The model keeps such atoms on top, for another dose to remove, so a real film may be less pure, or that solid. RuF4 (which is assumed to be as volatile as RhF4) leaves as fast as its vapour pressure in the model allows at 100 to 125 °C in rev-vdW-DF2; 150 to 225 °C in r²SCAN+rVV10; 150 to 200 °C in optB88-vdW. That rate is an upper bound, and the pressure can be several powers of ten off, so any etching, onset or end of growth there is unsure. At 150 °C in optB88-vdW the cycles don't settle, but swing, and their mean is given. Such swings need the model's uniform layer, and may not be real. Up to 400 °C the film is etched as RuF4 (which is assumed to be as volatile as RhF4) in only some functionals (400 °C in RPBE), so that may be their error. At 150 °C in optB88-vdW the face grows under a layer of RuF3*, whose volatility is assumed and whose size is rough, so that growth may be false.", "rev-vdW-DF2": 75.0, "r²SCAN+rVV10": 25.0, "optB88-vdW": 75.0, "RPBE": 0.0}, {"member": "RuH2(PF3)4", "rev-vdW-DF2": 0.0, "r²SCAN+rVV10": 0.0, "optB88-vdW": 0.0, "RPBE": 0.0}, {"member": "RuO4", "note": "RuO3 leaves as fast as its vapour pressure in the model allows at 425 to 650 °C in rev-vdW-DF2; 625 to 650 °C in r²SCAN+rVV10; 450 to 650 °C in optB88-vdW. That rate is an upper bound, and the pressure can be several powers of ten off, so any etching, onset or end of growth there is unsure. Up to 400 °C the film is etched as RuO3 in only some functionals (375 to 400 °C in RPBE), so that may be their error. At 375 °C that gas's vapour pressure is about 1e-7 Pa in rev-vdW-DF2, 1e-12 Pa in r²SCAN+rVV10, 1e-7 Pa in optB88-vdW and 1e4 Pa in RPBE.", "rev-vdW-DF2": 0.0, "r²SCAN+rVV10": 0.0, "optB88-vdW": 0.0, "RPBE": 0.0}, {"member": "RuOF4", "note": "RuF4 (which is assumed to be as volatile as RhF4) or RuOF3 (which is assumed to be as volatile as MoOF3) leaves as fast as its vapour pressure in the model allows at 100 °C in rev-vdW-DF2; 150 to 225 °C in r²SCAN+rVV10; 150 to 200 °C in optB88-vdW. That rate is an upper bound, and the pressure can be several powers of ten off, so any etching, onset or end of growth there is unsure. Up to 400 °C the film is etched as RuF4 (which is assumed to be as volatile as RhF4) in only some functionals (325 °C in RPBE), so that may be their error. Up to 400 °C the film is etched as RuOF3 (which is assumed to be as volatile as MoOF3) in only some functionals (350 to 400 °C in RPBE), so that may be their error. Whether the film grows up to 400 °C in rev-vdW-DF2 is reversed if a metal atom can join or leave the film with one halogen, as at a kink.", "rev-vdW-DF2": 0.0, "r²SCAN+rVV10": 25.0, "optB88-vdW": 25.0, "RPBE": 0.0}, {"member": "[RuCl2(CO)3]2", "note": "The precursor's carbon has no sink in the model's main runs, so any that stays shuts the face, and limits the growth by assumption. A lack of deposition by the precursor alone, or a window's upper end, is therefore no sign that it's stable. In the other limit, if its carbon can also become graphite with no barrier, which may be too easy, the precursor alone first goes on depositing at 300 °C in rev-vdW-DF2. Only bare C atoms and chains become graphite, so any other fragments can jam the face, and delay that by over 100 K. RuCl3 (which is assumed to be as volatile as RuI3) leaves as fast as its vapour pressure in the model allows at 425 to 475 °C in rev-vdW-DF2; 375 to 550 °C in r²SCAN+rVV10; 425 to 525 °C in optB88-vdW. That rate is an upper bound, and the pressure can be several powers of ten off, so any etching, onset or end of growth there is unsure.", "rev-vdW-DF2": 0.0, "r²SCAN+rVV10": 0.0, "optB88-vdW": 0.0, "RPBE": 0.0}], "agreement": {"margin": 25.0, "all methods but RPBE": {"on_each_member's_sign": {"agree": 0, "disagree": 0, "too_close_to_tell": 32}, "on_each_pair's_order": {"agree": 0, "disagree": 0, "too_close_to_tell": 496}}, "all methods": {"on_each_member's_sign": {"agree": 0, "disagree": 0, "too_close_to_tell": 32}, "on_each_pair's_order": {"agree": 0, "disagree": 0, "too_close_to_tell": 496}}, "r²SCAN+rVV10 against rev-vdW-DF2": {"on_each_member's_sign": {"agree": 0, "disagree": 0, "too_close_to_tell": 32}, "on_each_pair's_order": {"agree": 0, "disagree": 0, "too_close_to_tell": 496}, "mean_difference": -0.781, "mean_absolute_difference_as_percent_of_the_mean_size": null, "mean_absolute_difference_in_changes_between_members_as_percent_of_their_mean_size": null}, "optB88-vdW against rev-vdW-DF2": {"on_each_member's_sign": {"agree": 1, "disagree": 0, "too_close_to_tell": 31}, "on_each_pair's_order": {"agree": 31, "disagree": 0, "too_close_to_tell": 465}, "mean_difference": 0.781, "mean_absolute_difference_as_percent_of_the_mean_size": null, "mean_absolute_difference_in_changes_between_members_as_percent_of_their_mean_size": null}, "RPBE against rev-vdW-DF2": {"on_each_member's_sign": {"agree": 0, "disagree": 0, "too_close_to_tell": 32}, "on_each_pair's_order": {"agree": 0, "disagree": 0, "too_close_to_tell": 496}, "mean_difference": -2.34, "mean_absolute_difference_as_percent_of_the_mean_size": null, "mean_absolute_difference_in_changes_between_members_as_percent_of_their_mean_size": null}}}]}